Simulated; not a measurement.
{"series": "Thermal ALD on Ru(10-15) with CH3OH", "what_changes": "the metal's precursor", "about": "These values are gathered from the members' own records, and the series may have further members that aren't given here. A pair of members is compared in the methods that have both. The methods disagree on it if two put it in opposite orders, each by more than any stated margin, and it's otherwise too close to tell if one is within that margin. Signs are counted likewise. A percentage is null where the mean size is within the margin. Agreement between methods doesn't show that they're right.", "quantities": [{"quantity": "the lowest temperature at which the film grows, limited or not, in K", "methods_and_checks": ["Our own mean-field simulations of thermal ALD on one face of the film, every 25 °C from 50 to 650 °C, with rate constants from plane-wave DFT: rev-vdW-DF2's structures and vibrations, and each functional's single points. Doses are 10 Pa of the precursor for 2 s and 100 Pa of each co-reactant for 10 s. optB88-vdW is close kin to rev-vdW-DF2, and RPBE has no dispersion, which can give a molecule a false barrier to landing. The model has only the film's own surface and buries free carbon only where a quantity says so, so it can miss the decomposition that ends a real window. It assumes that by-products never return, so that an uphill cycle can run, that a dose of Si or B limits itself, and that just one layer of a compound film can react in a cycle, and mixes freely. It also assumes that H and a co-reactant's own species don't crowd the precursor's, though in DFT's layers they do. Many windows rest on that, so a note gives rev-vdW-DF2's value with shared crowding where it differs. Each cycle has its own list of steps, whose choice can change a carbon-bearing precursor's growth hundreds of times, and decide whether there is any. A full layer can jam, since a step's products need their whole size in it, which can give a false lack of growth. Growth can be very sensitive to those sizes: making one residue 7% smaller cut one cycle's a hundredfold, and giving fragments that differ only in H their own sizes, in place of one, moved some onsets by over 200 K, in several functionals alike. Growth counts as the film's where it's near its composition, the precursor doesn't go on depositing with its residues, and no one foreign solid stays favoured, with over one atom a nm² of its foreign elements on the face, through all the doses (in unlimited growth, the precursor's) of the last cycle, or of most of the last ones where they swing. One usually is after some dose, so a real film may be impure. Growth doesn't count as self-limited where a longer dose of the precursor, or of a co-reactant with Al or Zn, was found to raise the deposit steeply, to several layers. All four functionals put every checked deposition from a halide, a carbonyl or RuO4 too far uphill, by about half of its enthalpy's mean size, so a lack of growth, or etching, may be false even where they agree. This model missed our pass mark against published processes (70% of each outcome right, and temperatures within 50 K, better than guessing their median and 75% in order). So did an earlier version, whose cases guided its changes. It ran at its own doses, on flat faces, and is fitted to no case, but wasn't built blind to any. Growth counted, self-limited or not, at any temperature that the paper tried, unless one foreign solid stayed favoured. The figures are rev-vdW-DF2's. Its new cases are too few for a pass. Of 6 processes that grew the metal, it grew it in 3, but all of those are just old cases with one more dose. In 6 that grew an oxide or a nitride, it grew no metal, but nothing else either. For 7 precursors, its temperatures of decomposition were a mean 219 K from the published ones (42% of the absolute temperature; +162 K with its sign), or 120 K (23%; +40 K) if their carbon can become graphite, against 85 K for guessing their median. Many of the published ones are only upper bounds, and one is disputed. On the old cases, which are no test of the changes, it grew the metal in 19 of the 24 that did (RPBE in 4, and rev-vdW-DF2 in 2 if every adsorbate crowds every other), and wrongly in 3 of the 11 that didn't. It was off by 78 K (16%; +58 K) in 18 lowest reported temperatures of growth, against 47 K for guessing, and by 267 K (50%; +255 K) in 8 of decomposition, or 126 K (24%; +37 K) with graphite, against 86 K. Temperatures outside 50 to 650 °C count as those ends, and without graphite 9 of the 15 precursors didn't decompose below 650 °C. Most of the processes that grew the metal burn the ligands of Ru, Rh or Ir, and none confirms the model's growth from a chloride, or of a silicide or an aluminide. The model also missed our pass mark on published processes for Co, Cu, Ni, Pt, W and four nitrides, with no silicide or aluminide among them. They were listed beforehand, but the model was then changed after runs on closely related cycles, and a few weren't calculated. In rev-vdW-DF2 it grew the metal in 13 of 15 that did (7 if every adsorbate crowds every other, and 4 in RPBE), though two of those were only a Cu precursor's own decomposition. The count stayed at 13 until more of nitrogen's steps were added, which made it 14, but that came after these results had been seen, so the gain is no test. It grew the metal in just 2 of 12 more that had been set aside as poorer tests. It grew a conducting nitride in 2 of 10 that did, and only from 450 °C. Of 28 that gave an oxide, another nitride or nothing, it wrongly grew the conductor in 11 (4 with that crowding), and nothing in 14. With O₂ or O₃ as the only co-reactant, all 12 processes of Co, Cu, Ni and W really gave oxides, but it gave the metal in 7. It was off by a mean 122 K (23% of the absolute temperature; +89 K with its sign) in 11 lowest reported temperatures of growth, most of all on the nitrides, against 79 K for guessing their median. In 11 temperatures of decomposition, many only bounds and none on Cu or Ni, it was off by 264 K (51%; +264 K), or 135 K (26%; +84 K) with graphite, against 66 K. Those figures count as 650 °C the 2 that didn't grow below that, and the 7 that didn't decompose (1 with graphite)."], "members": [{"member": "Ru(C2H5)Cp(CO)2", "note": "None up to 923 K in rev-vdW-DF2, r²SCAN+rVV10, optB88-vdW and RPBE. In the model all sites are alike, and each fragment and top has the best place that was found, so on this face every site can act as the step's edge, and the terraces have no paths of their own. As the precursor lands, a ligand already lets go of much of its hold on the metal, so its binding includes that, and its first barriers aren't those of the whole molecule. Whether a search finds such a form is partly chance, and can make similar precursors' binding differ by over 2 eV. The precursor's carbon has no sink in the model's main runs, so any that stays shuts the face, and limits the growth by assumption. A lack of deposition by the precursor alone, or a window's upper end, is therefore no sign that it's stable. In the other limit, if its carbon can also become graphite with no barrier, which may be too easy, the precursor alone first goes on depositing at 300 °C in rev-vdW-DF2. Only bare C atoms and chains become graphite, so any other fragments can jam the face, and delay that by over 100 K."}, {"member": "Ru(C6H6)(chd)", "note": "None up to 923 K in rev-vdW-DF2, r²SCAN+rVV10 and optB88-vdW. The cycles already deposit from 473 K in RPBE (solid C), and only the favouring of that solid keeps this from counting. How much of it would form wasn't calculated. In the model all sites are alike, and each fragment and top has the best place that was found, so on this face every site can act as the step's edge, and the terraces have no paths of their own. As the precursor lands, a ligand already lets go of much of its hold on the metal, so its binding includes that, and its first barriers aren't those of the whole molecule. Whether a search finds such a form is partly chance, and can make similar precursors' binding differ by over 2 eV. The precursor's carbon has no sink in the model's main runs, so any that stays shuts the face, and limits the growth by assumption. A lack of deposition by the precursor alone, or a window's upper end, is therefore no sign that it's stable. In the other limit, if its carbon can also become graphite with no barrier, which may be too easy, the precursor alone first goes on depositing at 300 °C in rev-vdW-DF2. Only bare C atoms and chains become graphite, so any other fragments can jam the face, and delay that by over 100 K. Growth counts as self-limited at 225 °C in RPBE, though it's unlimited at a lower temperature. Only thresholds tell the two apart, so it may still rise in step with the dose.", "RPBE": 498.0}, {"member": "Ru(CH2CHCHCH2)(PhEt)", "note": "None up to 923 K in rev-vdW-DF2, r²SCAN+rVV10, optB88-vdW and RPBE. In the model all sites are alike, and each fragment and top has the best place that was found, so on this face every site can act as the step's edge, and the terraces have no paths of their own. As the precursor lands, a ligand already lets go of much of its hold on the metal, so its binding includes that, and its first barriers aren't those of the whole molecule. Whether a search finds such a form is partly chance, and can make similar precursors' binding differ by over 2 eV. The precursor's carbon has no sink in the model's main runs, so any that stays shuts the face, and limits the growth by assumption. A lack of deposition by the precursor alone, or a window's upper end, is therefore no sign that it's stable. In the other limit, if its carbon can also become graphite with no barrier, which may be too easy, the precursor alone first goes on depositing at 625 °C in rev-vdW-DF2. Only bare C atoms and chains become graphite, so any other fragments can jam the face, and delay that by over 100 K."}, {"member": "Ru(EtCp)(dmpd)", "note": "None up to 923 K in rev-vdW-DF2, r²SCAN+rVV10, optB88-vdW and RPBE. In the model all sites are alike, and each fragment and top has the best place that was found, so on this face every site can act as the step's edge, and the terraces have no paths of their own. As the precursor lands, a ligand already lets go of much of its hold on the metal, so its binding includes that, and its first barriers aren't those of the whole molecule. Whether a search finds such a form is partly chance, and can make similar precursors' binding differ by over 2 eV. The precursor's carbon has no sink in the model's main runs, so any that stays shuts the face, and limits the growth by assumption. A lack of deposition by the precursor alone, or a window's upper end, is therefore no sign that it's stable. In the other limit, if its carbon can also become graphite with no barrier, which may be too easy, the precursor alone first goes on depositing at 275 °C in rev-vdW-DF2. Only bare C atoms and chains become graphite, so any other fragments can jam the face, and delay that by over 100 K."}, {"member": "Ru(EtCp)2", "note": "None up to 923 K in rev-vdW-DF2, r²SCAN+rVV10, optB88-vdW and RPBE. In the model all sites are alike, and each fragment and top has the best place that was found, so on this face every site can act as the step's edge, and the terraces have no paths of their own. As the precursor lands, a ligand already lets go of much of its hold on the metal, so its binding includes that, and its first barriers aren't those of the whole molecule. Whether a search finds such a form is partly chance, and can make similar precursors' binding differ by over 2 eV. The precursor's carbon has no sink in the model's main runs, so any that stays shuts the face, and limits the growth by assumption. A lack of deposition by the precursor alone, or a window's upper end, is therefore no sign that it's stable. In the other limit, if its carbon can also become graphite with no barrier, which may be too easy, the precursor alone first goes on depositing at 300 °C in rev-vdW-DF2. Only bare C atoms and chains become graphite, so any other fragments can jam the face, and delay that by over 100 K."}, {"member": "Ru(Me-amd)2(CO)2", "note": "None up to 923 K in rev-vdW-DF2, r²SCAN+rVV10 and optB88-vdW. How much of it would form wasn't calculated. In the model all sites are alike, and each fragment and top has the best place that was found, so on this face every site can act as the step's edge, and the terraces have no paths of their own. As the precursor lands, a ligand already lets go of much of its hold on the metal, so its binding includes that, and its first barriers aren't those of the whole molecule. Whether a search finds such a form is partly chance, and can make similar precursors' binding differ by over 2 eV. The precursor's carbon has no sink in the model's main runs, so any that stays shuts the face, and limits the growth by assumption. A lack of deposition by the precursor alone, or a window's upper end, is therefore no sign that it's stable. In the other limit, if its carbon can also become graphite with no barrier, which may be too easy, the precursor alone first goes on depositing at 125 °C in rev-vdW-DF2. Only bare C atoms and chains become graphite, so any other fragments can jam the face, and delay that by over 100 K. Growth counts as self-limited at 75 to 125 and 325 °C in optB88-vdW; 275 to 375 °C in RPBE, though it's unlimited at a lower temperature. Only thresholds tell the two apart, so it may still rise in step with the dose. At 100 to 125 °C in optB88-vdW the cycles don't settle, but swing, and their mean is given. Such swings need the model's uniform layer, and may not be real.", "RPBE": 598.0}, {"member": "Ru(PhEt)(chd)", "note": "None up to 923 K in rev-vdW-DF2, r²SCAN+rVV10 and optB88-vdW. The cycles already deposit from 373 K in rev-vdW-DF2 (solid C), 348 K in optB88-vdW (solid C) and 448 K in RPBE (solid C), and only the favouring of that solid keeps this from counting. How much of it would form wasn't calculated. In the model all sites are alike, and each fragment and top has the best place that was found, so on this face every site can act as the step's edge, and the terraces have no paths of their own. As the precursor lands, a ligand already lets go of much of its hold on the metal, so its binding includes that, and its first barriers aren't those of the whole molecule. Whether a search finds such a form is partly chance, and can make similar precursors' binding differ by over 2 eV. The precursor's carbon has no sink in the model's main runs, so any that stays shuts the face, and limits the growth by assumption. A lack of deposition by the precursor alone, or a window's upper end, is therefore no sign that it's stable. In the other limit, if its carbon can also become graphite with no barrier, which may be too easy, the precursor alone first goes on depositing at 275 °C in rev-vdW-DF2. Only bare C atoms and chains become graphite, so any other fragments can jam the face, and delay that by over 100 K. Growth counts as self-limited at 225 to 250, 300 and 575 to 650 °C in optB88-vdW; 625 to 650 °C in RPBE, though it's unlimited at a lower temperature. Only thresholds tell the two apart, so it may still rise in step with the dose. ", "RPBE": 473.0}, {"member": "Ru(acac)2(CO)2", "note": "None up to 923 K in rev-vdW-DF2, r²SCAN+rVV10, optB88-vdW and RPBE. In the model all sites are alike, and each fragment and top has the best place that was found, so on this face every site can act as the step's edge, and the terraces have no paths of their own. The precursor's carbon has no sink in the model's main runs, so any that stays shuts the face, and limits the growth by assumption. A lack of deposition by the precursor alone, or a window's upper end, is therefore no sign that it's stable. In the other limit, if its carbon can also become graphite with no barrier, which may be too easy, the precursor alone first goes on depositing at 250 °C in rev-vdW-DF2. Only bare C atoms and chains become graphite, so any other fragments can jam the face, and delay that by over 100 K."}, {"member": "Ru(acac)3", "note": "None up to 923 K in rev-vdW-DF2, r²SCAN+rVV10, optB88-vdW and RPBE. In the model all sites are alike, and each fragment and top has the best place that was found, so on this face every site can act as the step's edge, and the terraces have no paths of their own. As the precursor lands, a ligand already lets go of much of its hold on the metal, so its binding includes that, and its first barriers aren't those of the whole molecule. Whether a search finds such a form is partly chance, and can make similar precursors' binding differ by over 2 eV. The precursor's carbon has no sink in the model's main runs, so any that stays shuts the face, and limits the growth by assumption. A lack of deposition by the precursor alone, or a window's upper end, is therefore no sign that it's stable. In the other limit, if its carbon can also become graphite with no barrier, which may be too easy, the precursor alone first goes on depositing at 250 °C in rev-vdW-DF2. Only bare C atoms and chains become graphite, so any other fragments can jam the face, and delay that by over 100 K."}, {"member": "Ru(chd)(CO)3", "note": "None up to 923 K in rev-vdW-DF2, r²SCAN+rVV10 and optB88-vdW. How much of it would form wasn't calculated. In the model all sites are alike, and each fragment and top has the best place that was found, so on this face every site can act as the step's edge, and the terraces have no paths of their own. As the precursor lands, a ligand already lets go of much of its hold on the metal, so its binding includes that, and its first barriers aren't those of the whole molecule. Whether a search finds such a form is partly chance, and can make similar precursors' binding differ by over 2 eV. The precursor's carbon has no sink in the model's main runs, so any that stays shuts the face, and limits the growth by assumption. A lack of deposition by the precursor alone, or a window's upper end, is therefore no sign that it's stable. In the other limit, if its carbon can also become graphite with no barrier, which may be too easy, the precursor alone first goes on depositing at 50 °C in rev-vdW-DF2. Only bare C atoms and chains become graphite, so any other fragments can jam the face, and delay that by over 100 K. Growth counts as self-limited at 500 to 650 °C in rev-vdW-DF2; 550 and 650 °C in r²SCAN+rVV10, though it's unlimited at a lower temperature. Only thresholds tell the two apart, so it may still rise in step with the dose."}, {"member": "Ru(cymene)(chd)", "note": "None up to 923 K in rev-vdW-DF2, r²SCAN+rVV10 and optB88-vdW. The cycles already deposit from 373 K in rev-vdW-DF2 (solid C), 448 K in optB88-vdW (solid C) and 348 K in RPBE (solid C), and only the favouring of that solid keeps this from counting. How much of it would form wasn't calculated. In the model all sites are alike, and each fragment and top has the best place that was found, so on this face every site can act as the step's edge, and the terraces have no paths of their own. As the precursor lands, a ligand already lets go of much of its hold on the metal, so its binding includes that, and its first barriers aren't those of the whole molecule. Whether a search finds such a form is partly chance, and can make similar precursors' binding differ by over 2 eV. The precursor's carbon has no sink in the model's main runs, so any that stays shuts the face, and limits the growth by assumption. A lack of deposition by the precursor alone, or a window's upper end, is therefore no sign that it's stable. In the other limit, if its carbon can also become graphite with no barrier, which may be too easy, the precursor alone first goes on depositing at 225 °C in rev-vdW-DF2. Only bare C atoms and chains become graphite, so any other fragments can jam the face, and delay that by over 100 K. Growth counts as self-limited at 300 °C in optB88-vdW; 500 to 550 °C in RPBE, though it's unlimited at a lower temperature. Only thresholds tell the two apart, so it may still rise in step with the dose."}, {"member": "Ru(dmbd)(CO)3", "note": "None up to 923 K in rev-vdW-DF2, r²SCAN+rVV10, optB88-vdW and RPBE. In the model all sites are alike, and each fragment and top has the best place that was found, so on this face every site can act as the step's edge, and the terraces have no paths of their own. As the precursor lands, a ligand already lets go of much of its hold on the metal, so its binding includes that, and its first barriers aren't those of the whole molecule. Whether a search finds such a form is partly chance, and can make similar precursors' binding differ by over 2 eV. The precursor's carbon has no sink in the model's main runs, so any that stays shuts the face, and limits the growth by assumption. A lack of deposition by the precursor alone, or a window's upper end, is therefore no sign that it's stable. In the other limit, if its carbon can also become graphite with no barrier, which may be too easy, the precursor alone first goes on depositing at 200 °C in rev-vdW-DF2. Only bare C atoms and chains become graphite, so any other fragments can jam the face, and delay that by over 100 K."}, {"member": "Ru(dmpd)2", "note": "None up to 923 K in rev-vdW-DF2, r²SCAN+rVV10, optB88-vdW and RPBE. In the model all sites are alike, and each fragment and top has the best place that was found, so on this face every site can act as the step's edge, and the terraces have no paths of their own. As the precursor lands, a ligand already lets go of much of its hold on the metal, so its binding includes that, and its first barriers aren't those of the whole molecule. Whether a search finds such a form is partly chance, and can make similar precursors' binding differ by over 2 eV. The precursor's carbon has no sink in the model's main runs, so any that stays shuts the face, and limits the growth by assumption. A lack of deposition by the precursor alone, or a window's upper end, is therefore no sign that it's stable. In the other limit, if its carbon can also become graphite with no barrier, which may be too easy, the precursor alone first goes on depositing at 175 °C in rev-vdW-DF2. Only bare C atoms and chains become graphite, so any other fragments can jam the face, and delay that by over 100 K."}, {"member": "Ru(tmm)(CO)3", "note": "None up to 923 K in rev-vdW-DF2, r²SCAN+rVV10, optB88-vdW and RPBE. In the model all sites are alike, and each fragment and top has the best place that was found, so on this face every site can act as the step's edge, and the terraces have no paths of their own. As the precursor lands, a ligand already lets go of much of its hold on the metal, so its binding includes that, and its first barriers aren't those of the whole molecule. Whether a search finds such a form is partly chance, and can make similar precursors' binding differ by over 2 eV. The precursor's carbon has no sink in the model's main runs, so any that stays shuts the face, and limits the growth by assumption. A lack of deposition by the precursor alone, or a window's upper end, is therefore no sign that it's stable. In the other limit, if its carbon can also become graphite with no barrier, which may be too easy, the precursor alone first goes on depositing at 125 °C in rev-vdW-DF2. Only bare C atoms and chains become graphite, so any other fragments can jam the face, and delay that by over 100 K."}, {"member": "RuCp2", "note": "None up to 923 K in rev-vdW-DF2, r²SCAN+rVV10, optB88-vdW and RPBE. In the model all sites are alike, and each fragment and top has the best place that was found, so on this face every site can act as the step's edge, and the terraces have no paths of their own. As the precursor lands, a ligand already lets go of much of its hold on the metal, so its binding includes that, and its first barriers aren't those of the whole molecule. Whether a search finds such a form is partly chance, and can make similar precursors' binding differ by over 2 eV. The precursor's carbon has no sink in the model's main runs, so any that stays shuts the face, and limits the growth by assumption. A lack of deposition by the precursor alone, or a window's upper end, is therefore no sign that it's stable. In the other limit, if its carbon can also become graphite with no barrier, which may be too easy, the precursor alone first goes on depositing at 300 °C in rev-vdW-DF2. Only bare C atoms and chains become graphite, so any other fragments can jam the face, and delay that by over 100 K."}, {"member": "RuO4", "note": "None up to 923 K in rev-vdW-DF2, r²SCAN+rVV10, optB88-vdW and RPBE. In the model all sites are alike, and each fragment and top has the best place that was found, so on this face every site can act as the step's edge, and the terraces have no paths of their own. RuO3 leaves as fast as its vapour pressure in the model allows at 425 to 650 °C in rev-vdW-DF2; 625 to 650 °C in r²SCAN+rVV10; 450 to 650 °C in optB88-vdW. That rate is an upper bound, and the pressure can be several powers of ten off, so any etching, onset or end of growth there is unsure. Up to 400 °C the film is etched as RuO3 in only some functionals (225 to 400 °C in RPBE), so that may be their error. At 225 °C that gas's vapour pressure is about 1e-12 Pa in rev-vdW-DF2, 1e-19 Pa in r²SCAN+rVV10, 1e-13 Pa in optB88-vdW and 1e2 Pa in RPBE. In rev-vdW-DF2 at 50 to 625 °C the cycles leave over 1.5 units of adsorbed oxide on each nm². It's crowded by its footprint, a rough rule on which the growth can depend strongly."}]}, {"quantity": "the lowest temperature at which the precursor by itself goes on depositing its metal, or a carbide, nitride, oxide or phosphide of it, in K", "methods_and_checks": ["Our own mean-field simulations of thermal ALD on one face of the film, every 25 °C from 50 to 650 °C, with rate constants from plane-wave DFT: rev-vdW-DF2's structures and vibrations, and each functional's single points. Doses are 10 Pa of the precursor for 2 s and 100 Pa of each co-reactant for 10 s. optB88-vdW is close kin to rev-vdW-DF2, and RPBE has no dispersion, which can give a molecule a false barrier to landing. The model has only the film's own surface and buries free carbon only where a quantity says so, so it can miss the decomposition that ends a real window. It assumes that by-products never return, so that an uphill cycle can run, that a dose of Si or B limits itself, and that just one layer of a compound film can react in a cycle, and mixes freely. It also assumes that H and a co-reactant's own species don't crowd the precursor's, though in DFT's layers they do. Many windows rest on that, so a note gives rev-vdW-DF2's value with shared crowding where it differs. Each cycle has its own list of steps, whose choice can change a carbon-bearing precursor's growth hundreds of times, and decide whether there is any. A full layer can jam, since a step's products need their whole size in it, which can give a false lack of growth. Growth can be very sensitive to those sizes: making one residue 7% smaller cut one cycle's a hundredfold, and giving fragments that differ only in H their own sizes, in place of one, moved some onsets by over 200 K, in several functionals alike. Growth counts as the film's where it's near its composition, the precursor doesn't go on depositing with its residues, and no one foreign solid stays favoured, with over one atom a nm² of its foreign elements on the face, through all the doses (in unlimited growth, the precursor's) of the last cycle, or of most of the last ones where they swing. One usually is after some dose, so a real film may be impure. Growth doesn't count as self-limited where a longer dose of the precursor, or of a co-reactant with Al or Zn, was found to raise the deposit steeply, to several layers. All four functionals put every checked deposition from a halide, a carbonyl or RuO4 too far uphill, by about half of its enthalpy's mean size, so a lack of growth, or etching, may be false even where they agree. This model missed our pass mark against published processes (70% of each outcome right, and temperatures within 50 K, better than guessing their median and 75% in order). So did an earlier version, whose cases guided its changes. It ran at its own doses, on flat faces, and is fitted to no case, but wasn't built blind to any. Growth counted, self-limited or not, at any temperature that the paper tried, unless one foreign solid stayed favoured. The figures are rev-vdW-DF2's. Its new cases are too few for a pass. Of 6 processes that grew the metal, it grew it in 3, but all of those are just old cases with one more dose. In 6 that grew an oxide or a nitride, it grew no metal, but nothing else either. For 7 precursors, its temperatures of decomposition were a mean 219 K from the published ones (42% of the absolute temperature; +162 K with its sign), or 120 K (23%; +40 K) if their carbon can become graphite, against 85 K for guessing their median. Many of the published ones are only upper bounds, and one is disputed. On the old cases, which are no test of the changes, it grew the metal in 19 of the 24 that did (RPBE in 4, and rev-vdW-DF2 in 2 if every adsorbate crowds every other), and wrongly in 3 of the 11 that didn't. It was off by 78 K (16%; +58 K) in 18 lowest reported temperatures of growth, against 47 K for guessing, and by 267 K (50%; +255 K) in 8 of decomposition, or 126 K (24%; +37 K) with graphite, against 86 K. Temperatures outside 50 to 650 °C count as those ends, and without graphite 9 of the 15 precursors didn't decompose below 650 °C. Most of the processes that grew the metal burn the ligands of Ru, Rh or Ir, and none confirms the model's growth from a chloride, or of a silicide or an aluminide. The model also missed our pass mark on published processes for Co, Cu, Ni, Pt, W and four nitrides, with no silicide or aluminide among them. They were listed beforehand, but the model was then changed after runs on closely related cycles, and a few weren't calculated. In rev-vdW-DF2 it grew the metal in 13 of 15 that did (7 if every adsorbate crowds every other, and 4 in RPBE), though two of those were only a Cu precursor's own decomposition. The count stayed at 13 until more of nitrogen's steps were added, which made it 14, but that came after these results had been seen, so the gain is no test. It grew the metal in just 2 of 12 more that had been set aside as poorer tests. It grew a conducting nitride in 2 of 10 that did, and only from 450 °C. Of 28 that gave an oxide, another nitride or nothing, it wrongly grew the conductor in 11 (4 with that crowding), and nothing in 14. With O₂ or O₃ as the only co-reactant, all 12 processes of Co, Cu, Ni and W really gave oxides, but it gave the metal in 7. It was off by a mean 122 K (23% of the absolute temperature; +89 K with its sign) in 11 lowest reported temperatures of growth, most of all on the nitrides, against 79 K for guessing their median. In 11 temperatures of decomposition, many only bounds and none on Cu or Ni, it was off by 264 K (51%; +264 K), or 135 K (26%; +84 K) with graphite, against 66 K. Those figures count as 650 °C the 2 that didn't grow below that, and the 7 that didn't decompose (1 with graphite)."], "members": [{"member": "Ru(C2H5)Cp(CO)2", "note": "No temperature can be given in rev-vdW-DF2, r²SCAN+rVV10, optB88-vdW and RPBE. In the model all sites are alike, and each fragment and top has the best place that was found, so on this face every site can act as the step's edge, and the terraces have no paths of their own. As the precursor lands, a ligand already lets go of much of its hold on the metal, so its binding includes that, and its first barriers aren't those of the whole molecule. Whether a search finds such a form is partly chance, and can make similar precursors' binding differ by over 2 eV. The precursor's carbon has no sink in the model's main runs, so any that stays shuts the face, and limits the growth by assumption. A lack of deposition by the precursor alone, or a window's upper end, is therefore no sign that it's stable. In the other limit, if its carbon can also become graphite with no barrier, which may be too easy, the precursor alone first goes on depositing at 300 °C in rev-vdW-DF2. Only bare C atoms and chains become graphite, so any other fragments can jam the face, and delay that by over 100 K."}, {"member": "Ru(C6H6)(chd)", "note": "No temperature can be given in rev-vdW-DF2, r²SCAN+rVV10, optB88-vdW and RPBE. In the model all sites are alike, and each fragment and top has the best place that was found, so on this face every site can act as the step's edge, and the terraces have no paths of their own. As the precursor lands, a ligand already lets go of much of its hold on the metal, so its binding includes that, and its first barriers aren't those of the whole molecule. Whether a search finds such a form is partly chance, and can make similar precursors' binding differ by over 2 eV. The precursor's carbon has no sink in the model's main runs, so any that stays shuts the face, and limits the growth by assumption. A lack of deposition by the precursor alone, or a window's upper end, is therefore no sign that it's stable. In the other limit, if its carbon can also become graphite with no barrier, which may be too easy, the precursor alone first goes on depositing at 300 °C in rev-vdW-DF2. Only bare C atoms and chains become graphite, so any other fragments can jam the face, and delay that by over 100 K."}, {"member": "Ru(CH2CHCHCH2)(PhEt)", "note": "No temperature can be given in rev-vdW-DF2, r²SCAN+rVV10, optB88-vdW and RPBE. In the model all sites are alike, and each fragment and top has the best place that was found, so on this face every site can act as the step's edge, and the terraces have no paths of their own. As the precursor lands, a ligand already lets go of much of its hold on the metal, so its binding includes that, and its first barriers aren't those of the whole molecule. Whether a search finds such a form is partly chance, and can make similar precursors' binding differ by over 2 eV. The precursor's carbon has no sink in the model's main runs, so any that stays shuts the face, and limits the growth by assumption. A lack of deposition by the precursor alone, or a window's upper end, is therefore no sign that it's stable. In the other limit, if its carbon can also become graphite with no barrier, which may be too easy, the precursor alone first goes on depositing at 625 °C in rev-vdW-DF2. Only bare C atoms and chains become graphite, so any other fragments can jam the face, and delay that by over 100 K."}, {"member": "Ru(EtCp)(dmpd)", "note": "No temperature can be given in rev-vdW-DF2, r²SCAN+rVV10, optB88-vdW and RPBE. In the model all sites are alike, and each fragment and top has the best place that was found, so on this face every site can act as the step's edge, and the terraces have no paths of their own. As the precursor lands, a ligand already lets go of much of its hold on the metal, so its binding includes that, and its first barriers aren't those of the whole molecule. Whether a search finds such a form is partly chance, and can make similar precursors' binding differ by over 2 eV. The precursor's carbon has no sink in the model's main runs, so any that stays shuts the face, and limits the growth by assumption. A lack of deposition by the precursor alone, or a window's upper end, is therefore no sign that it's stable. In the other limit, if its carbon can also become graphite with no barrier, which may be too easy, the precursor alone first goes on depositing at 275 °C in rev-vdW-DF2. Only bare C atoms and chains become graphite, so any other fragments can jam the face, and delay that by over 100 K."}, {"member": "Ru(EtCp)2", "note": "No temperature can be given in rev-vdW-DF2, r²SCAN+rVV10, optB88-vdW and RPBE. In the model all sites are alike, and each fragment and top has the best place that was found, so on this face every site can act as the step's edge, and the terraces have no paths of their own. As the precursor lands, a ligand already lets go of much of its hold on the metal, so its binding includes that, and its first barriers aren't those of the whole molecule. Whether a search finds such a form is partly chance, and can make similar precursors' binding differ by over 2 eV. The precursor's carbon has no sink in the model's main runs, so any that stays shuts the face, and limits the growth by assumption. A lack of deposition by the precursor alone, or a window's upper end, is therefore no sign that it's stable. In the other limit, if its carbon can also become graphite with no barrier, which may be too easy, the precursor alone first goes on depositing at 300 °C in rev-vdW-DF2. Only bare C atoms and chains become graphite, so any other fragments can jam the face, and delay that by over 100 K."}, {"member": "Ru(Me-amd)2(CO)2", "note": "No temperature can be given in rev-vdW-DF2, r²SCAN+rVV10 and optB88-vdW. With shared crowding, 348 K. In the model all sites are alike, and each fragment and top has the best place that was found, so on this face every site can act as the step's edge, and the terraces have no paths of their own. As the precursor lands, a ligand already lets go of much of its hold on the metal, so its binding includes that, and its first barriers aren't those of the whole molecule. Whether a search finds such a form is partly chance, and can make similar precursors' binding differ by over 2 eV. The precursor's carbon has no sink in the model's main runs, so any that stays shuts the face, and limits the growth by assumption. A lack of deposition by the precursor alone, or a window's upper end, is therefore no sign that it's stable. In the other limit, if its carbon can also become graphite with no barrier, which may be too easy, the precursor alone first goes on depositing at 125 °C in rev-vdW-DF2. Only bare C atoms and chains become graphite, so any other fragments can jam the face, and delay that by over 100 K."}, {"member": "Ru(PhEt)(chd)", "note": "No temperature can be given in rev-vdW-DF2. In the model all sites are alike, and each fragment and top has the best place that was found, so on this face every site can act as the step's edge, and the terraces have no paths of their own. As the precursor lands, a ligand already lets go of much of its hold on the metal, so its binding includes that, and its first barriers aren't those of the whole molecule. Whether a search finds such a form is partly chance, and can make similar precursors' binding differ by over 2 eV. The precursor's carbon has no sink in the model's main runs, so any that stays shuts the face, and limits the growth by assumption. A lack of deposition by the precursor alone, or a window's upper end, is therefore no sign that it's stable. In the other limit, if its carbon can also become graphite with no barrier, which may be too easy, the precursor alone first goes on depositing at 275 °C in rev-vdW-DF2. Only bare C atoms and chains become graphite, so any other fragments can jam the face, and delay that by over 100 K.", "optB88-vdW": 423.0, "RPBE": 473.0}, {"member": "Ru(acac)2(CO)2", "note": "No temperature can be given in rev-vdW-DF2, r²SCAN+rVV10, optB88-vdW and RPBE. In the model all sites are alike, and each fragment and top has the best place that was found, so on this face every site can act as the step's edge, and the terraces have no paths of their own. The precursor's carbon has no sink in the model's main runs, so any that stays shuts the face, and limits the growth by assumption. A lack of deposition by the precursor alone, or a window's upper end, is therefore no sign that it's stable. In the other limit, if its carbon can also become graphite with no barrier, which may be too easy, the precursor alone first goes on depositing at 250 °C in rev-vdW-DF2. Only bare C atoms and chains become graphite, so any other fragments can jam the face, and delay that by over 100 K."}, {"member": "Ru(acac)3", "note": "No temperature can be given in rev-vdW-DF2, r²SCAN+rVV10, optB88-vdW and RPBE. In the model all sites are alike, and each fragment and top has the best place that was found, so on this face every site can act as the step's edge, and the terraces have no paths of their own. As the precursor lands, a ligand already lets go of much of its hold on the metal, so its binding includes that, and its first barriers aren't those of the whole molecule. Whether a search finds such a form is partly chance, and can make similar precursors' binding differ by over 2 eV. The precursor's carbon has no sink in the model's main runs, so any that stays shuts the face, and limits the growth by assumption. A lack of deposition by the precursor alone, or a window's upper end, is therefore no sign that it's stable. In the other limit, if its carbon can also become graphite with no barrier, which may be too easy, the precursor alone first goes on depositing at 250 °C in rev-vdW-DF2. Only bare C atoms and chains become graphite, so any other fragments can jam the face, and delay that by over 100 K."}, {"member": "Ru(chd)(CO)3", "note": "Perhaps lower in rev-vdW-DF2, optB88-vdW and RPBE. In the model all sites are alike, and each fragment and top has the best place that was found, so on this face every site can act as the step's edge, and the terraces have no paths of their own. As the precursor lands, a ligand already lets go of much of its hold on the metal, so its binding includes that, and its first barriers aren't those of the whole molecule. Whether a search finds such a form is partly chance, and can make similar precursors' binding differ by over 2 eV. The precursor's carbon has no sink in the model's main runs, so any that stays shuts the face, and limits the growth by assumption. A lack of deposition by the precursor alone, or a window's upper end, is therefore no sign that it's stable. In the other limit, if its carbon can also become graphite with no barrier, which may be too easy, the precursor alone first goes on depositing at 50 °C in rev-vdW-DF2. Only bare C atoms and chains become graphite, so any other fragments can jam the face, and delay that by over 100 K.", "r²SCAN+rVV10": 348.0}, {"member": "Ru(cymene)(chd)", "note": "No temperature can be given in rev-vdW-DF2 and r²SCAN+rVV10. With shared crowding, 423 K. In the model all sites are alike, and each fragment and top has the best place that was found, so on this face every site can act as the step's edge, and the terraces have no paths of their own. As the precursor lands, a ligand already lets go of much of its hold on the metal, so its binding includes that, and its first barriers aren't those of the whole molecule. Whether a search finds such a form is partly chance, and can make similar precursors' binding differ by over 2 eV. The precursor's carbon has no sink in the model's main runs, so any that stays shuts the face, and limits the growth by assumption. A lack of deposition by the precursor alone, or a window's upper end, is therefore no sign that it's stable. In the other limit, if its carbon can also become graphite with no barrier, which may be too easy, the precursor alone first goes on depositing at 225 °C in rev-vdW-DF2. Only bare C atoms and chains become graphite, so any other fragments can jam the face, and delay that by over 100 K.", "optB88-vdW": 448.0}, {"member": "Ru(dmbd)(CO)3", "note": "No temperature can be given in rev-vdW-DF2, r²SCAN+rVV10, optB88-vdW and RPBE. In the model all sites are alike, and each fragment and top has the best place that was found, so on this face every site can act as the step's edge, and the terraces have no paths of their own. As the precursor lands, a ligand already lets go of much of its hold on the metal, so its binding includes that, and its first barriers aren't those of the whole molecule. Whether a search finds such a form is partly chance, and can make similar precursors' binding differ by over 2 eV. The precursor's carbon has no sink in the model's main runs, so any that stays shuts the face, and limits the growth by assumption. A lack of deposition by the precursor alone, or a window's upper end, is therefore no sign that it's stable. In the other limit, if its carbon can also become graphite with no barrier, which may be too easy, the precursor alone first goes on depositing at 200 °C in rev-vdW-DF2. Only bare C atoms and chains become graphite, so any other fragments can jam the face, and delay that by over 100 K."}, {"member": "Ru(dmpd)2", "note": "No temperature can be given in rev-vdW-DF2, r²SCAN+rVV10, optB88-vdW and RPBE. In the model all sites are alike, and each fragment and top has the best place that was found, so on this face every site can act as the step's edge, and the terraces have no paths of their own. As the precursor lands, a ligand already lets go of much of its hold on the metal, so its binding includes that, and its first barriers aren't those of the whole molecule. Whether a search finds such a form is partly chance, and can make similar precursors' binding differ by over 2 eV. The precursor's carbon has no sink in the model's main runs, so any that stays shuts the face, and limits the growth by assumption. A lack of deposition by the precursor alone, or a window's upper end, is therefore no sign that it's stable. In the other limit, if its carbon can also become graphite with no barrier, which may be too easy, the precursor alone first goes on depositing at 175 °C in rev-vdW-DF2. Only bare C atoms and chains become graphite, so any other fragments can jam the face, and delay that by over 100 K."}, {"member": "Ru(tmm)(CO)3", "note": "No temperature can be given in rev-vdW-DF2, r²SCAN+rVV10, optB88-vdW and RPBE. In the model all sites are alike, and each fragment and top has the best place that was found, so on this face every site can act as the step's edge, and the terraces have no paths of their own. As the precursor lands, a ligand already lets go of much of its hold on the metal, so its binding includes that, and its first barriers aren't those of the whole molecule. Whether a search finds such a form is partly chance, and can make similar precursors' binding differ by over 2 eV. The precursor's carbon has no sink in the model's main runs, so any that stays shuts the face, and limits the growth by assumption. A lack of deposition by the precursor alone, or a window's upper end, is therefore no sign that it's stable. In the other limit, if its carbon can also become graphite with no barrier, which may be too easy, the precursor alone first goes on depositing at 125 °C in rev-vdW-DF2. Only bare C atoms and chains become graphite, so any other fragments can jam the face, and delay that by over 100 K."}, {"member": "RuCp2", "note": "No temperature can be given in rev-vdW-DF2, r²SCAN+rVV10, optB88-vdW and RPBE. In the model all sites are alike, and each fragment and top has the best place that was found, so on this face every site can act as the step's edge, and the terraces have no paths of their own. As the precursor lands, a ligand already lets go of much of its hold on the metal, so its binding includes that, and its first barriers aren't those of the whole molecule. Whether a search finds such a form is partly chance, and can make similar precursors' binding differ by over 2 eV. The precursor's carbon has no sink in the model's main runs, so any that stays shuts the face, and limits the growth by assumption. A lack of deposition by the precursor alone, or a window's upper end, is therefore no sign that it's stable. In the other limit, if its carbon can also become graphite with no barrier, which may be too easy, the precursor alone first goes on depositing at 300 °C in rev-vdW-DF2. Only bare C atoms and chains become graphite, so any other fragments can jam the face, and delay that by over 100 K."}, {"member": "RuO4", "note": "None up to 923 K in RPBE. In the model all sites are alike, and each fragment and top has the best place that was found, so on this face every site can act as the step's edge, and the terraces have no paths of their own. RuO3 leaves as fast as its vapour pressure in the model allows at 425 to 650 °C in rev-vdW-DF2; 625 to 650 °C in r²SCAN+rVV10; 450 to 650 °C in optB88-vdW. That rate is an upper bound, and the pressure can be several powers of ten off, so any etching, onset or end of growth there is unsure. In rev-vdW-DF2 at 50 to 625 °C the cycles leave over 1.5 units of adsorbed oxide on each nm². It's crowded by its footprint, a rough rule on which the growth can depend strongly.", "rev-vdW-DF2": 648.0, "r²SCAN+rVV10": 698.0, "optB88-vdW": 648.0}]}, {"quantity": "the lowest temperature at which one dose of the precursor by itself leaves a C atom a nm² in broken ligands, in K", "methods_and_checks": ["Our own mean-field simulations of thermal ALD on one face of the film, every 25 °C from 50 to 650 °C, with rate constants from plane-wave DFT: rev-vdW-DF2's structures and vibrations, and each functional's single points. Doses are 10 Pa of the precursor for 2 s and 100 Pa of each co-reactant for 10 s. optB88-vdW is close kin to rev-vdW-DF2, and RPBE has no dispersion, which can give a molecule a false barrier to landing. The model has only the film's own surface and buries free carbon only where a quantity says so, so it can miss the decomposition that ends a real window. It assumes that by-products never return, so that an uphill cycle can run, that a dose of Si or B limits itself, and that just one layer of a compound film can react in a cycle, and mixes freely. It also assumes that H and a co-reactant's own species don't crowd the precursor's, though in DFT's layers they do. Many windows rest on that, so a note gives rev-vdW-DF2's value with shared crowding where it differs. Each cycle has its own list of steps, whose choice can change a carbon-bearing precursor's growth hundreds of times, and decide whether there is any. A full layer can jam, since a step's products need their whole size in it, which can give a false lack of growth. Growth can be very sensitive to those sizes: making one residue 7% smaller cut one cycle's a hundredfold, and giving fragments that differ only in H their own sizes, in place of one, moved some onsets by over 200 K, in several functionals alike. Growth counts as the film's where it's near its composition, the precursor doesn't go on depositing with its residues, and no one foreign solid stays favoured, with over one atom a nm² of its foreign elements on the face, through all the doses (in unlimited growth, the precursor's) of the last cycle, or of most of the last ones where they swing. One usually is after some dose, so a real film may be impure. Growth doesn't count as self-limited where a longer dose of the precursor, or of a co-reactant with Al or Zn, was found to raise the deposit steeply, to several layers. All four functionals put every checked deposition from a halide, a carbonyl or RuO4 too far uphill, by about half of its enthalpy's mean size, so a lack of growth, or etching, may be false even where they agree. This model missed our pass mark against published processes (70% of each outcome right, and temperatures within 50 K, better than guessing their median and 75% in order). So did an earlier version, whose cases guided its changes. It ran at its own doses, on flat faces, and is fitted to no case, but wasn't built blind to any. Growth counted, self-limited or not, at any temperature that the paper tried, unless one foreign solid stayed favoured. The figures are rev-vdW-DF2's. Its new cases are too few for a pass. Of 6 processes that grew the metal, it grew it in 3, but all of those are just old cases with one more dose. In 6 that grew an oxide or a nitride, it grew no metal, but nothing else either. For 7 precursors, its temperatures of decomposition were a mean 219 K from the published ones (42% of the absolute temperature; +162 K with its sign), or 120 K (23%; +40 K) if their carbon can become graphite, against 85 K for guessing their median. Many of the published ones are only upper bounds, and one is disputed. On the old cases, which are no test of the changes, it grew the metal in 19 of the 24 that did (RPBE in 4, and rev-vdW-DF2 in 2 if every adsorbate crowds every other), and wrongly in 3 of the 11 that didn't. It was off by 78 K (16%; +58 K) in 18 lowest reported temperatures of growth, against 47 K for guessing, and by 267 K (50%; +255 K) in 8 of decomposition, or 126 K (24%; +37 K) with graphite, against 86 K. Temperatures outside 50 to 650 °C count as those ends, and without graphite 9 of the 15 precursors didn't decompose below 650 °C. Most of the processes that grew the metal burn the ligands of Ru, Rh or Ir, and none confirms the model's growth from a chloride, or of a silicide or an aluminide. The model also missed our pass mark on published processes for Co, Cu, Ni, Pt, W and four nitrides, with no silicide or aluminide among them. They were listed beforehand, but the model was then changed after runs on closely related cycles, and a few weren't calculated. In rev-vdW-DF2 it grew the metal in 13 of 15 that did (7 if every adsorbate crowds every other, and 4 in RPBE), though two of those were only a Cu precursor's own decomposition. The count stayed at 13 until more of nitrogen's steps were added, which made it 14, but that came after these results had been seen, so the gain is no test. It grew the metal in just 2 of 12 more that had been set aside as poorer tests. It grew a conducting nitride in 2 of 10 that did, and only from 450 °C. Of 28 that gave an oxide, another nitride or nothing, it wrongly grew the conductor in 11 (4 with that crowding), and nothing in 14. With O₂ or O₃ as the only co-reactant, all 12 processes of Co, Cu, Ni and W really gave oxides, but it gave the metal in 7. It was off by a mean 122 K (23% of the absolute temperature; +89 K with its sign) in 11 lowest reported temperatures of growth, most of all on the nitrides, against 79 K for guessing their median. In 11 temperatures of decomposition, many only bounds and none on Cu or Ni, it was off by 264 K (51%; +264 K), or 135 K (26%; +84 K) with graphite, against 66 K. Those figures count as 650 °C the 2 that didn't grow below that, and the 7 that didn't decompose (1 with graphite)."], "members": [{"member": "Ru(C2H5)Cp(CO)2", "note": "Perhaps lower in rev-vdW-DF2, r²SCAN+rVV10, optB88-vdW and RPBE. With shared crowding, 348 K. In the model all sites are alike, and each fragment and top has the best place that was found, so on this face every site can act as the step's edge, and the terraces have no paths of their own. As the precursor lands, a ligand already lets go of much of its hold on the metal, so its binding includes that, and its first barriers aren't those of the whole molecule. Whether a search finds such a form is partly chance, and can make similar precursors' binding differ by over 2 eV. The precursor's carbon has no sink in the model's main runs, so any that stays shuts the face, and limits the growth by assumption. A lack of deposition by the precursor alone, or a window's upper end, is therefore no sign that it's stable. In the other limit, if its carbon can also become graphite with no barrier, which may be too easy, the precursor alone first goes on depositing at 300 °C in rev-vdW-DF2. Only bare C atoms and chains become graphite, so any other fragments can jam the face, and delay that by over 100 K."}, {"member": "Ru(C6H6)(chd)", "note": "Perhaps lower in rev-vdW-DF2, r²SCAN+rVV10 and optB88-vdW. In the model all sites are alike, and each fragment and top has the best place that was found, so on this face every site can act as the step's edge, and the terraces have no paths of their own. As the precursor lands, a ligand already lets go of much of its hold on the metal, so its binding includes that, and its first barriers aren't those of the whole molecule. Whether a search finds such a form is partly chance, and can make similar precursors' binding differ by over 2 eV. The precursor's carbon has no sink in the model's main runs, so any that stays shuts the face, and limits the growth by assumption. A lack of deposition by the precursor alone, or a window's upper end, is therefore no sign that it's stable. In the other limit, if its carbon can also become graphite with no barrier, which may be too easy, the precursor alone first goes on depositing at 300 °C in rev-vdW-DF2. Only bare C atoms and chains become graphite, so any other fragments can jam the face, and delay that by over 100 K.", "RPBE": 373.0}, {"member": "Ru(CH2CHCHCH2)(PhEt)", "note": "Perhaps lower in rev-vdW-DF2, r²SCAN+rVV10, optB88-vdW and RPBE. In the model all sites are alike, and each fragment and top has the best place that was found, so on this face every site can act as the step's edge, and the terraces have no paths of their own. As the precursor lands, a ligand already lets go of much of its hold on the metal, so its binding includes that, and its first barriers aren't those of the whole molecule. Whether a search finds such a form is partly chance, and can make similar precursors' binding differ by over 2 eV. The precursor's carbon has no sink in the model's main runs, so any that stays shuts the face, and limits the growth by assumption. A lack of deposition by the precursor alone, or a window's upper end, is therefore no sign that it's stable. In the other limit, if its carbon can also become graphite with no barrier, which may be too easy, the precursor alone first goes on depositing at 625 °C in rev-vdW-DF2. Only bare C atoms and chains become graphite, so any other fragments can jam the face, and delay that by over 100 K."}, {"member": "Ru(EtCp)(dmpd)", "note": "Perhaps lower in rev-vdW-DF2, r²SCAN+rVV10, optB88-vdW and RPBE. In the model all sites are alike, and each fragment and top has the best place that was found, so on this face every site can act as the step's edge, and the terraces have no paths of their own. As the precursor lands, a ligand already lets go of much of its hold on the metal, so its binding includes that, and its first barriers aren't those of the whole molecule. Whether a search finds such a form is partly chance, and can make similar precursors' binding differ by over 2 eV. The precursor's carbon has no sink in the model's main runs, so any that stays shuts the face, and limits the growth by assumption. A lack of deposition by the precursor alone, or a window's upper end, is therefore no sign that it's stable. In the other limit, if its carbon can also become graphite with no barrier, which may be too easy, the precursor alone first goes on depositing at 275 °C in rev-vdW-DF2. Only bare C atoms and chains become graphite, so any other fragments can jam the face, and delay that by over 100 K."}, {"member": "Ru(EtCp)2", "note": "Perhaps lower in rev-vdW-DF2, r²SCAN+rVV10 and optB88-vdW. In the model all sites are alike, and each fragment and top has the best place that was found, so on this face every site can act as the step's edge, and the terraces have no paths of their own. As the precursor lands, a ligand already lets go of much of its hold on the metal, so its binding includes that, and its first barriers aren't those of the whole molecule. Whether a search finds such a form is partly chance, and can make similar precursors' binding differ by over 2 eV. The precursor's carbon has no sink in the model's main runs, so any that stays shuts the face, and limits the growth by assumption. A lack of deposition by the precursor alone, or a window's upper end, is therefore no sign that it's stable. In the other limit, if its carbon can also become graphite with no barrier, which may be too easy, the precursor alone first goes on depositing at 300 °C in rev-vdW-DF2. Only bare C atoms and chains become graphite, so any other fragments can jam the face, and delay that by over 100 K."}, {"member": "Ru(Me-amd)2(CO)2", "note": "Perhaps lower in rev-vdW-DF2, r²SCAN+rVV10, optB88-vdW and RPBE. In the model all sites are alike, and each fragment and top has the best place that was found, so on this face every site can act as the step's edge, and the terraces have no paths of their own. As the precursor lands, a ligand already lets go of much of its hold on the metal, so its binding includes that, and its first barriers aren't those of the whole molecule. Whether a search finds such a form is partly chance, and can make similar precursors' binding differ by over 2 eV. The precursor's carbon has no sink in the model's main runs, so any that stays shuts the face, and limits the growth by assumption. A lack of deposition by the precursor alone, or a window's upper end, is therefore no sign that it's stable. In the other limit, if its carbon can also become graphite with no barrier, which may be too easy, the precursor alone first goes on depositing at 125 °C in rev-vdW-DF2. Only bare C atoms and chains become graphite, so any other fragments can jam the face, and delay that by over 100 K."}, {"member": "Ru(PhEt)(chd)", "note": "Perhaps lower in rev-vdW-DF2, r²SCAN+rVV10, optB88-vdW and RPBE. In the model all sites are alike, and each fragment and top has the best place that was found, so on this face every site can act as the step's edge, and the terraces have no paths of their own. As the precursor lands, a ligand already lets go of much of its hold on the metal, so its binding includes that, and its first barriers aren't those of the whole molecule. Whether a search finds such a form is partly chance, and can make similar precursors' binding differ by over 2 eV. The precursor's carbon has no sink in the model's main runs, so any that stays shuts the face, and limits the growth by assumption. A lack of deposition by the precursor alone, or a window's upper end, is therefore no sign that it's stable. In the other limit, if its carbon can also become graphite with no barrier, which may be too easy, the precursor alone first goes on depositing at 275 °C in rev-vdW-DF2. Only bare C atoms and chains become graphite, so any other fragments can jam the face, and delay that by over 100 K."}, {"member": "Ru(acac)2(CO)2", "note": "Perhaps lower in rev-vdW-DF2, r²SCAN+rVV10, optB88-vdW and RPBE. In the model all sites are alike, and each fragment and top has the best place that was found, so on this face every site can act as the step's edge, and the terraces have no paths of their own. The precursor's carbon has no sink in the model's main runs, so any that stays shuts the face, and limits the growth by assumption. A lack of deposition by the precursor alone, or a window's upper end, is therefore no sign that it's stable. In the other limit, if its carbon can also become graphite with no barrier, which may be too easy, the precursor alone first goes on depositing at 250 °C in rev-vdW-DF2. Only bare C atoms and chains become graphite, so any other fragments can jam the face, and delay that by over 100 K."}, {"member": "Ru(acac)3", "note": "Perhaps lower in rev-vdW-DF2, r²SCAN+rVV10, optB88-vdW and RPBE. In the model all sites are alike, and each fragment and top has the best place that was found, so on this face every site can act as the step's edge, and the terraces have no paths of their own. As the precursor lands, a ligand already lets go of much of its hold on the metal, so its binding includes that, and its first barriers aren't those of the whole molecule. Whether a search finds such a form is partly chance, and can make similar precursors' binding differ by over 2 eV. The precursor's carbon has no sink in the model's main runs, so any that stays shuts the face, and limits the growth by assumption. A lack of deposition by the precursor alone, or a window's upper end, is therefore no sign that it's stable. In the other limit, if its carbon can also become graphite with no barrier, which may be too easy, the precursor alone first goes on depositing at 250 °C in rev-vdW-DF2. Only bare C atoms and chains become graphite, so any other fragments can jam the face, and delay that by over 100 K."}, {"member": "Ru(chd)(CO)3", "note": "In the model all sites are alike, and each fragment and top has the best place that was found, so on this face every site can act as the step's edge, and the terraces have no paths of their own. As the precursor lands, a ligand already lets go of much of its hold on the metal, so its binding includes that, and its first barriers aren't those of the whole molecule. Whether a search finds such a form is partly chance, and can make similar precursors' binding differ by over 2 eV. The precursor's carbon has no sink in the model's main runs, so any that stays shuts the face, and limits the growth by assumption. A lack of deposition by the precursor alone, or a window's upper end, is therefore no sign that it's stable. In the other limit, if its carbon can also become graphite with no barrier, which may be too easy, the precursor alone first goes on depositing at 50 °C in rev-vdW-DF2. Only bare C atoms and chains become graphite, so any other fragments can jam the face, and delay that by over 100 K.", "rev-vdW-DF2": 348.0, "optB88-vdW": 373.0}, {"member": "Ru(cymene)(chd)", "note": "Perhaps lower in rev-vdW-DF2, r²SCAN+rVV10, optB88-vdW and RPBE. In the model all sites are alike, and each fragment and top has the best place that was found, so on this face every site can act as the step's edge, and the terraces have no paths of their own. As the precursor lands, a ligand already lets go of much of its hold on the metal, so its binding includes that, and its first barriers aren't those of the whole molecule. Whether a search finds such a form is partly chance, and can make similar precursors' binding differ by over 2 eV. The precursor's carbon has no sink in the model's main runs, so any that stays shuts the face, and limits the growth by assumption. A lack of deposition by the precursor alone, or a window's upper end, is therefore no sign that it's stable. In the other limit, if its carbon can also become graphite with no barrier, which may be too easy, the precursor alone first goes on depositing at 225 °C in rev-vdW-DF2. Only bare C atoms and chains become graphite, so any other fragments can jam the face, and delay that by over 100 K."}, {"member": "Ru(dmbd)(CO)3", "note": "Perhaps lower in rev-vdW-DF2, r²SCAN+rVV10, optB88-vdW and RPBE. In the model all sites are alike, and each fragment and top has the best place that was found, so on this face every site can act as the step's edge, and the terraces have no paths of their own. As the precursor lands, a ligand already lets go of much of its hold on the metal, so its binding includes that, and its first barriers aren't those of the whole molecule. Whether a search finds such a form is partly chance, and can make similar precursors' binding differ by over 2 eV. The precursor's carbon has no sink in the model's main runs, so any that stays shuts the face, and limits the growth by assumption. A lack of deposition by the precursor alone, or a window's upper end, is therefore no sign that it's stable. In the other limit, if its carbon can also become graphite with no barrier, which may be too easy, the precursor alone first goes on depositing at 200 °C in rev-vdW-DF2. Only bare C atoms and chains become graphite, so any other fragments can jam the face, and delay that by over 100 K."}, {"member": "Ru(dmpd)2", "note": "Perhaps lower in rev-vdW-DF2, r²SCAN+rVV10, optB88-vdW and RPBE. In the model all sites are alike, and each fragment and top has the best place that was found, so on this face every site can act as the step's edge, and the terraces have no paths of their own. As the precursor lands, a ligand already lets go of much of its hold on the metal, so its binding includes that, and its first barriers aren't those of the whole molecule. Whether a search finds such a form is partly chance, and can make similar precursors' binding differ by over 2 eV. The precursor's carbon has no sink in the model's main runs, so any that stays shuts the face, and limits the growth by assumption. A lack of deposition by the precursor alone, or a window's upper end, is therefore no sign that it's stable. In the other limit, if its carbon can also become graphite with no barrier, which may be too easy, the precursor alone first goes on depositing at 175 °C in rev-vdW-DF2. Only bare C atoms and chains become graphite, so any other fragments can jam the face, and delay that by over 100 K."}, {"member": "Ru(tmm)(CO)3", "note": "Perhaps lower in rev-vdW-DF2, r²SCAN+rVV10, optB88-vdW and RPBE. In the model all sites are alike, and each fragment and top has the best place that was found, so on this face every site can act as the step's edge, and the terraces have no paths of their own. As the precursor lands, a ligand already lets go of much of its hold on the metal, so its binding includes that, and its first barriers aren't those of the whole molecule. Whether a search finds such a form is partly chance, and can make similar precursors' binding differ by over 2 eV. The precursor's carbon has no sink in the model's main runs, so any that stays shuts the face, and limits the growth by assumption. A lack of deposition by the precursor alone, or a window's upper end, is therefore no sign that it's stable. In the other limit, if its carbon can also become graphite with no barrier, which may be too easy, the precursor alone first goes on depositing at 125 °C in rev-vdW-DF2. Only bare C atoms and chains become graphite, so any other fragments can jam the face, and delay that by over 100 K."}, {"member": "RuCp2", "note": "Perhaps lower in rev-vdW-DF2, r²SCAN+rVV10, optB88-vdW and RPBE. In the model all sites are alike, and each fragment and top has the best place that was found, so on this face every site can act as the step's edge, and the terraces have no paths of their own. As the precursor lands, a ligand already lets go of much of its hold on the metal, so its binding includes that, and its first barriers aren't those of the whole molecule. Whether a search finds such a form is partly chance, and can make similar precursors' binding differ by over 2 eV. The precursor's carbon has no sink in the model's main runs, so any that stays shuts the face, and limits the growth by assumption. A lack of deposition by the precursor alone, or a window's upper end, is therefore no sign that it's stable. In the other limit, if its carbon can also become graphite with no barrier, which may be too easy, the precursor alone first goes on depositing at 300 °C in rev-vdW-DF2. Only bare C atoms and chains become graphite, so any other fragments can jam the face, and delay that by over 100 K."}]}, {"quantity": "the lowest temperature at which the precursor by itself goes on depositing if its carbon can also become graphite with no barrier, in K", "methods_and_checks": ["Our own mean-field simulations of thermal ALD on one face of the film, every 25 °C from 50 to 650 °C, with rate constants from plane-wave DFT: rev-vdW-DF2's structures and vibrations, and each functional's single points. Doses are 10 Pa of the precursor for 2 s and 100 Pa of each co-reactant for 10 s. optB88-vdW is close kin to rev-vdW-DF2, and RPBE has no dispersion, which can give a molecule a false barrier to landing. The model has only the film's own surface and buries free carbon only where a quantity says so, so it can miss the decomposition that ends a real window. It assumes that by-products never return, so that an uphill cycle can run, that a dose of Si or B limits itself, and that just one layer of a compound film can react in a cycle, and mixes freely. It also assumes that H and a co-reactant's own species don't crowd the precursor's, though in DFT's layers they do. Many windows rest on that, so a note gives rev-vdW-DF2's value with shared crowding where it differs. Each cycle has its own list of steps, whose choice can change a carbon-bearing precursor's growth hundreds of times, and decide whether there is any. A full layer can jam, since a step's products need their whole size in it, which can give a false lack of growth. Growth can be very sensitive to those sizes: making one residue 7% smaller cut one cycle's a hundredfold, and giving fragments that differ only in H their own sizes, in place of one, moved some onsets by over 200 K, in several functionals alike. Growth counts as the film's where it's near its composition, the precursor doesn't go on depositing with its residues, and no one foreign solid stays favoured, with over one atom a nm² of its foreign elements on the face, through all the doses (in unlimited growth, the precursor's) of the last cycle, or of most of the last ones where they swing. One usually is after some dose, so a real film may be impure. Growth doesn't count as self-limited where a longer dose of the precursor, or of a co-reactant with Al or Zn, was found to raise the deposit steeply, to several layers. All four functionals put every checked deposition from a halide, a carbonyl or RuO4 too far uphill, by about half of its enthalpy's mean size, so a lack of growth, or etching, may be false even where they agree. This model missed our pass mark against published processes (70% of each outcome right, and temperatures within 50 K, better than guessing their median and 75% in order). So did an earlier version, whose cases guided its changes. It ran at its own doses, on flat faces, and is fitted to no case, but wasn't built blind to any. Growth counted, self-limited or not, at any temperature that the paper tried, unless one foreign solid stayed favoured. The figures are rev-vdW-DF2's. Its new cases are too few for a pass. Of 6 processes that grew the metal, it grew it in 3, but all of those are just old cases with one more dose. In 6 that grew an oxide or a nitride, it grew no metal, but nothing else either. For 7 precursors, its temperatures of decomposition were a mean 219 K from the published ones (42% of the absolute temperature; +162 K with its sign), or 120 K (23%; +40 K) if their carbon can become graphite, against 85 K for guessing their median. Many of the published ones are only upper bounds, and one is disputed. On the old cases, which are no test of the changes, it grew the metal in 19 of the 24 that did (RPBE in 4, and rev-vdW-DF2 in 2 if every adsorbate crowds every other), and wrongly in 3 of the 11 that didn't. It was off by 78 K (16%; +58 K) in 18 lowest reported temperatures of growth, against 47 K for guessing, and by 267 K (50%; +255 K) in 8 of decomposition, or 126 K (24%; +37 K) with graphite, against 86 K. Temperatures outside 50 to 650 °C count as those ends, and without graphite 9 of the 15 precursors didn't decompose below 650 °C. Most of the processes that grew the metal burn the ligands of Ru, Rh or Ir, and none confirms the model's growth from a chloride, or of a silicide or an aluminide. The model also missed our pass mark on published processes for Co, Cu, Ni, Pt, W and four nitrides, with no silicide or aluminide among them. They were listed beforehand, but the model was then changed after runs on closely related cycles, and a few weren't calculated. In rev-vdW-DF2 it grew the metal in 13 of 15 that did (7 if every adsorbate crowds every other, and 4 in RPBE), though two of those were only a Cu precursor's own decomposition. The count stayed at 13 until more of nitrogen's steps were added, which made it 14, but that came after these results had been seen, so the gain is no test. It grew the metal in just 2 of 12 more that had been set aside as poorer tests. It grew a conducting nitride in 2 of 10 that did, and only from 450 °C. Of 28 that gave an oxide, another nitride or nothing, it wrongly grew the conductor in 11 (4 with that crowding), and nothing in 14. With O₂ or O₃ as the only co-reactant, all 12 processes of Co, Cu, Ni and W really gave oxides, but it gave the metal in 7. It was off by a mean 122 K (23% of the absolute temperature; +89 K with its sign) in 11 lowest reported temperatures of growth, most of all on the nitrides, against 79 K for guessing their median. In 11 temperatures of decomposition, many only bounds and none on Cu or Ni, it was off by 264 K (51%; +264 K), or 135 K (26%; +84 K) with graphite, against 66 K. Those figures count as 650 °C the 2 that didn't grow below that, and the 7 that didn't decompose (1 with graphite)."], "members": [{"member": "Ru(C2H5)Cp(CO)2", "note": "In the model all sites are alike, and each fragment and top has the best place that was found, so on this face every site can act as the step's edge, and the terraces have no paths of their own. As the precursor lands, a ligand already lets go of much of its hold on the metal, so its binding includes that, and its first barriers aren't those of the whole molecule. Whether a search finds such a form is partly chance, and can make similar precursors' binding differ by over 2 eV. The precursor's carbon has no sink in the model's main runs, so any that stays shuts the face, and limits the growth by assumption. A lack of deposition by the precursor alone, or a window's upper end, is therefore no sign that it's stable. In the other limit, if its carbon can also become graphite with no barrier, which may be too easy, the precursor alone first goes on depositing at 300 °C in rev-vdW-DF2. Only bare C atoms and chains become graphite, so any other fragments can jam the face, and delay that by over 100 K.", "rev-vdW-DF2": 573.0, "r²SCAN+rVV10": 623.0, "optB88-vdW": 573.0}, {"member": "Ru(C6H6)(chd)", "note": "In the model all sites are alike, and each fragment and top has the best place that was found, so on this face every site can act as the step's edge, and the terraces have no paths of their own. As the precursor lands, a ligand already lets go of much of its hold on the metal, so its binding includes that, and its first barriers aren't those of the whole molecule. Whether a search finds such a form is partly chance, and can make similar precursors' binding differ by over 2 eV. The precursor's carbon has no sink in the model's main runs, so any that stays shuts the face, and limits the growth by assumption. A lack of deposition by the precursor alone, or a window's upper end, is therefore no sign that it's stable. In the other limit, if its carbon can also become graphite with no barrier, which may be too easy, the precursor alone first goes on depositing at 300 °C in rev-vdW-DF2. Only bare C atoms and chains become graphite, so any other fragments can jam the face, and delay that by over 100 K.", "rev-vdW-DF2": 573.0, "r²SCAN+rVV10": 623.0, "optB88-vdW": 573.0, "RPBE": 498.0}, {"member": "Ru(CH2CHCHCH2)(PhEt)", "note": "No temperature can be given in r²SCAN+rVV10. With shared crowding, 423 K. In the model all sites are alike, and each fragment and top has the best place that was found, so on this face every site can act as the step's edge, and the terraces have no paths of their own. As the precursor lands, a ligand already lets go of much of its hold on the metal, so its binding includes that, and its first barriers aren't those of the whole molecule. Whether a search finds such a form is partly chance, and can make similar precursors' binding differ by over 2 eV. The precursor's carbon has no sink in the model's main runs, so any that stays shuts the face, and limits the growth by assumption. A lack of deposition by the precursor alone, or a window's upper end, is therefore no sign that it's stable. In the other limit, if its carbon can also become graphite with no barrier, which may be too easy, the precursor alone first goes on depositing at 625 °C in rev-vdW-DF2. Only bare C atoms and chains become graphite, so any other fragments can jam the face, and delay that by over 100 K.", "rev-vdW-DF2": 898.0, "optB88-vdW": 473.0, "RPBE": 473.0}, {"member": "Ru(EtCp)(dmpd)", "note": "In the model all sites are alike, and each fragment and top has the best place that was found, so on this face every site can act as the step's edge, and the terraces have no paths of their own. As the precursor lands, a ligand already lets go of much of its hold on the metal, so its binding includes that, and its first barriers aren't those of the whole molecule. Whether a search finds such a form is partly chance, and can make similar precursors' binding differ by over 2 eV. The precursor's carbon has no sink in the model's main runs, so any that stays shuts the face, and limits the growth by assumption. A lack of deposition by the precursor alone, or a window's upper end, is therefore no sign that it's stable. In the other limit, if its carbon can also become graphite with no barrier, which may be too easy, the precursor alone first goes on depositing at 275 °C in rev-vdW-DF2. Only bare C atoms and chains become graphite, so any other fragments can jam the face, and delay that by over 100 K.", "r²SCAN+rVV10": 598.0, "optB88-vdW": 573.0}, {"member": "Ru(EtCp)2", "note": "In the model all sites are alike, and each fragment and top has the best place that was found, so on this face every site can act as the step's edge, and the terraces have no paths of their own. As the precursor lands, a ligand already lets go of much of its hold on the metal, so its binding includes that, and its first barriers aren't those of the whole molecule. Whether a search finds such a form is partly chance, and can make similar precursors' binding differ by over 2 eV. The precursor's carbon has no sink in the model's main runs, so any that stays shuts the face, and limits the growth by assumption. A lack of deposition by the precursor alone, or a window's upper end, is therefore no sign that it's stable. In the other limit, if its carbon can also become graphite with no barrier, which may be too easy, the precursor alone first goes on depositing at 300 °C in rev-vdW-DF2. Only bare C atoms and chains become graphite, so any other fragments can jam the face, and delay that by over 100 K.", "rev-vdW-DF2": 573.0, "r²SCAN+rVV10": 623.0, "optB88-vdW": 573.0, "RPBE": 773.0}, {"member": "Ru(Me-amd)2(CO)2", "note": "With shared crowding, 348 K. In the model all sites are alike, and each fragment and top has the best place that was found, so on this face every site can act as the step's edge, and the terraces have no paths of their own. As the precursor lands, a ligand already lets go of much of its hold on the metal, so its binding includes that, and its first barriers aren't those of the whole molecule. Whether a search finds such a form is partly chance, and can make similar precursors' binding differ by over 2 eV. The precursor's carbon has no sink in the model's main runs, so any that stays shuts the face, and limits the growth by assumption. A lack of deposition by the precursor alone, or a window's upper end, is therefore no sign that it's stable. In the other limit, if its carbon can also become graphite with no barrier, which may be too easy, the precursor alone first goes on depositing at 125 °C in rev-vdW-DF2. Only bare C atoms and chains become graphite, so any other fragments can jam the face, and delay that by over 100 K.", "r²SCAN+rVV10": 423.0, "optB88-vdW": 448.0}, {"member": "Ru(PhEt)(chd)", "note": "In the model all sites are alike, and each fragment and top has the best place that was found, so on this face every site can act as the step's edge, and the terraces have no paths of their own. As the precursor lands, a ligand already lets go of much of its hold on the metal, so its binding includes that, and its first barriers aren't those of the whole molecule. Whether a search finds such a form is partly chance, and can make similar precursors' binding differ by over 2 eV. The precursor's carbon has no sink in the model's main runs, so any that stays shuts the face, and limits the growth by assumption. A lack of deposition by the precursor alone, or a window's upper end, is therefore no sign that it's stable. In the other limit, if its carbon can also become graphite with no barrier, which may be too easy, the precursor alone first goes on depositing at 275 °C in rev-vdW-DF2. Only bare C atoms and chains become graphite, so any other fragments can jam the face, and delay that by over 100 K.", "optB88-vdW": 423.0, "RPBE": 473.0}, {"member": "Ru(acac)2(CO)2", "note": "No temperature can be given in RPBE. In the model all sites are alike, and each fragment and top has the best place that was found, so on this face every site can act as the step's edge, and the terraces have no paths of their own. The precursor's carbon has no sink in the model's main runs, so any that stays shuts the face, and limits the growth by assumption. A lack of deposition by the precursor alone, or a window's upper end, is therefore no sign that it's stable. In the other limit, if its carbon can also become graphite with no barrier, which may be too easy, the precursor alone first goes on depositing at 250 °C in rev-vdW-DF2. Only bare C atoms and chains become graphite, so any other fragments can jam the face, and delay that by over 100 K.", "rev-vdW-DF2": 523.0, "optB88-vdW": 523.0}, {"member": "Ru(acac)3", "note": "No temperature can be given in RPBE. In the model all sites are alike, and each fragment and top has the best place that was found, so on this face every site can act as the step's edge, and the terraces have no paths of their own. As the precursor lands, a ligand already lets go of much of its hold on the metal, so its binding includes that, and its first barriers aren't those of the whole molecule. Whether a search finds such a form is partly chance, and can make similar precursors' binding differ by over 2 eV. The precursor's carbon has no sink in the model's main runs, so any that stays shuts the face, and limits the growth by assumption. A lack of deposition by the precursor alone, or a window's upper end, is therefore no sign that it's stable. In the other limit, if its carbon can also become graphite with no barrier, which may be too easy, the precursor alone first goes on depositing at 250 °C in rev-vdW-DF2. Only bare C atoms and chains become graphite, so any other fragments can jam the face, and delay that by over 100 K.", "rev-vdW-DF2": 523.0, "optB88-vdW": 523.0}, {"member": "Ru(chd)(CO)3", "note": "Perhaps lower in rev-vdW-DF2, optB88-vdW and RPBE. In the model all sites are alike, and each fragment and top has the best place that was found, so on this face every site can act as the step's edge, and the terraces have no paths of their own. As the precursor lands, a ligand already lets go of much of its hold on the metal, so its binding includes that, and its first barriers aren't those of the whole molecule. Whether a search finds such a form is partly chance, and can make similar precursors' binding differ by over 2 eV. The precursor's carbon has no sink in the model's main runs, so any that stays shuts the face, and limits the growth by assumption. A lack of deposition by the precursor alone, or a window's upper end, is therefore no sign that it's stable. In the other limit, if its carbon can also become graphite with no barrier, which may be too easy, the precursor alone first goes on depositing at 50 °C in rev-vdW-DF2. Only bare C atoms and chains become graphite, so any other fragments can jam the face, and delay that by over 100 K.", "r²SCAN+rVV10": 348.0}, {"member": "Ru(cymene)(chd)", "note": "With shared crowding, 423 K. In the model all sites are alike, and each fragment and top has the best place that was found, so on this face every site can act as the step's edge, and the terraces have no paths of their own. As the precursor lands, a ligand already lets go of much of its hold on the metal, so its binding includes that, and its first barriers aren't those of the whole molecule. Whether a search finds such a form is partly chance, and can make similar precursors' binding differ by over 2 eV. The precursor's carbon has no sink in the model's main runs, so any that stays shuts the face, and limits the growth by assumption. A lack of deposition by the precursor alone, or a window's upper end, is therefore no sign that it's stable. In the other limit, if its carbon can also become graphite with no barrier, which may be too easy, the precursor alone first goes on depositing at 225 °C in rev-vdW-DF2. Only bare C atoms and chains become graphite, so any other fragments can jam the face, and delay that by over 100 K.", "rev-vdW-DF2": 498.0, "optB88-vdW": 448.0}, {"member": "Ru(dmbd)(CO)3", "note": "With shared crowding, 448 K. In the model all sites are alike, and each fragment and top has the best place that was found, so on this face every site can act as the step's edge, and the terraces have no paths of their own. As the precursor lands, a ligand already lets go of much of its hold on the metal, so its binding includes that, and its first barriers aren't those of the whole molecule. Whether a search finds such a form is partly chance, and can make similar precursors' binding differ by over 2 eV. The precursor's carbon has no sink in the model's main runs, so any that stays shuts the face, and limits the growth by assumption. A lack of deposition by the precursor alone, or a window's upper end, is therefore no sign that it's stable. In the other limit, if its carbon can also become graphite with no barrier, which may be too easy, the precursor alone first goes on depositing at 200 °C in rev-vdW-DF2. Only bare C atoms and chains become graphite, so any other fragments can jam the face, and delay that by over 100 K.", "rev-vdW-DF2": 473.0, "r²SCAN+rVV10": 498.0, "optB88-vdW": 473.0, "RPBE": 473.0}, {"member": "Ru(dmpd)2", "note": "In the model all sites are alike, and each fragment and top has the best place that was found, so on this face every site can act as the step's edge, and the terraces have no paths of their own. As the precursor lands, a ligand already lets go of much of its hold on the metal, so its binding includes that, and its first barriers aren't those of the whole molecule. Whether a search finds such a form is partly chance, and can make similar precursors' binding differ by over 2 eV. The precursor's carbon has no sink in the model's main runs, so any that stays shuts the face, and limits the growth by assumption. A lack of deposition by the precursor alone, or a window's upper end, is therefore no sign that it's stable. In the other limit, if its carbon can also become graphite with no barrier, which may be too easy, the precursor alone first goes on depositing at 175 °C in rev-vdW-DF2. Only bare C atoms and chains become graphite, so any other fragments can jam the face, and delay that by over 100 K.", "rev-vdW-DF2": 448.0, "r²SCAN+rVV10": 498.0, "optB88-vdW": 473.0, "RPBE": 473.0}, {"member": "Ru(tmm)(CO)3", "note": "With shared crowding, 473 K. In the model all sites are alike, and each fragment and top has the best place that was found, so on this face every site can act as the step's edge, and the terraces have no paths of their own. As the precursor lands, a ligand already lets go of much of its hold on the metal, so its binding includes that, and its first barriers aren't those of the whole molecule. Whether a search finds such a form is partly chance, and can make similar precursors' binding differ by over 2 eV. The precursor's carbon has no sink in the model's main runs, so any that stays shuts the face, and limits the growth by assumption. A lack of deposition by the precursor alone, or a window's upper end, is therefore no sign that it's stable. In the other limit, if its carbon can also become graphite with no barrier, which may be too easy, the precursor alone first goes on depositing at 125 °C in rev-vdW-DF2. Only bare C atoms and chains become graphite, so any other fragments can jam the face, and delay that by over 100 K.", "r²SCAN+rVV10": 423.0}, {"member": "RuCp2", "note": "In the model all sites are alike, and each fragment and top has the best place that was found, so on this face every site can act as the step's edge, and the terraces have no paths of their own. As the precursor lands, a ligand already lets go of much of its hold on the metal, so its binding includes that, and its first barriers aren't those of the whole molecule. Whether a search finds such a form is partly chance, and can make similar precursors' binding differ by over 2 eV. The precursor's carbon has no sink in the model's main runs, so any that stays shuts the face, and limits the growth by assumption. A lack of deposition by the precursor alone, or a window's upper end, is therefore no sign that it's stable. In the other limit, if its carbon can also become graphite with no barrier, which may be too easy, the precursor alone first goes on depositing at 300 °C in rev-vdW-DF2. Only bare C atoms and chains become graphite, so any other fragments can jam the face, and delay that by over 100 K.", "rev-vdW-DF2": 573.0, "r²SCAN+rVV10": 623.0, "optB88-vdW": 573.0, "RPBE": 573.0}]}, {"quantity": "the width of the film's window of self-limited growth up to 400 °C, in K (25 for each temperature in it)", "methods_and_checks": ["Our own mean-field simulations of thermal ALD on one face of the film, every 25 °C from 50 to 650 °C, with rate constants from plane-wave DFT: rev-vdW-DF2's structures and vibrations, and each functional's single points. Doses are 10 Pa of the precursor for 2 s and 100 Pa of each co-reactant for 10 s. optB88-vdW is close kin to rev-vdW-DF2, and RPBE has no dispersion, which can give a molecule a false barrier to landing. The model has only the film's own surface and buries free carbon only where a quantity says so, so it can miss the decomposition that ends a real window. It assumes that by-products never return, so that an uphill cycle can run, that a dose of Si or B limits itself, and that just one layer of a compound film can react in a cycle, and mixes freely. It also assumes that H and a co-reactant's own species don't crowd the precursor's, though in DFT's layers they do. Many windows rest on that, so a note gives rev-vdW-DF2's value with shared crowding where it differs. Each cycle has its own list of steps, whose choice can change a carbon-bearing precursor's growth hundreds of times, and decide whether there is any. A full layer can jam, since a step's products need their whole size in it, which can give a false lack of growth. Growth can be very sensitive to those sizes: making one residue 7% smaller cut one cycle's a hundredfold, and giving fragments that differ only in H their own sizes, in place of one, moved some onsets by over 200 K, in several functionals alike. Growth counts as the film's where it's near its composition, the precursor doesn't go on depositing with its residues, and no one foreign solid stays favoured, with over one atom a nm² of its foreign elements on the face, through all the doses (in unlimited growth, the precursor's) of the last cycle, or of most of the last ones where they swing. One usually is after some dose, so a real film may be impure. Growth doesn't count as self-limited where a longer dose of the precursor, or of a co-reactant with Al or Zn, was found to raise the deposit steeply, to several layers. All four functionals put every checked deposition from a halide, a carbonyl or RuO4 too far uphill, by about half of its enthalpy's mean size, so a lack of growth, or etching, may be false even where they agree. This model missed our pass mark against published processes (70% of each outcome right, and temperatures within 50 K, better than guessing their median and 75% in order). So did an earlier version, whose cases guided its changes. It ran at its own doses, on flat faces, and is fitted to no case, but wasn't built blind to any. Growth counted, self-limited or not, at any temperature that the paper tried, unless one foreign solid stayed favoured. The figures are rev-vdW-DF2's. Its new cases are too few for a pass. Of 6 processes that grew the metal, it grew it in 3, but all of those are just old cases with one more dose. In 6 that grew an oxide or a nitride, it grew no metal, but nothing else either. For 7 precursors, its temperatures of decomposition were a mean 219 K from the published ones (42% of the absolute temperature; +162 K with its sign), or 120 K (23%; +40 K) if their carbon can become graphite, against 85 K for guessing their median. Many of the published ones are only upper bounds, and one is disputed. On the old cases, which are no test of the changes, it grew the metal in 19 of the 24 that did (RPBE in 4, and rev-vdW-DF2 in 2 if every adsorbate crowds every other), and wrongly in 3 of the 11 that didn't. It was off by 78 K (16%; +58 K) in 18 lowest reported temperatures of growth, against 47 K for guessing, and by 267 K (50%; +255 K) in 8 of decomposition, or 126 K (24%; +37 K) with graphite, against 86 K. Temperatures outside 50 to 650 °C count as those ends, and without graphite 9 of the 15 precursors didn't decompose below 650 °C. Most of the processes that grew the metal burn the ligands of Ru, Rh or Ir, and none confirms the model's growth from a chloride, or of a silicide or an aluminide. The model also missed our pass mark on published processes for Co, Cu, Ni, Pt, W and four nitrides, with no silicide or aluminide among them. They were listed beforehand, but the model was then changed after runs on closely related cycles, and a few weren't calculated. In rev-vdW-DF2 it grew the metal in 13 of 15 that did (7 if every adsorbate crowds every other, and 4 in RPBE), though two of those were only a Cu precursor's own decomposition. The count stayed at 13 until more of nitrogen's steps were added, which made it 14, but that came after these results had been seen, so the gain is no test. It grew the metal in just 2 of 12 more that had been set aside as poorer tests. It grew a conducting nitride in 2 of 10 that did, and only from 450 °C. Of 28 that gave an oxide, another nitride or nothing, it wrongly grew the conductor in 11 (4 with that crowding), and nothing in 14. With O₂ or O₃ as the only co-reactant, all 12 processes of Co, Cu, Ni and W really gave oxides, but it gave the metal in 7. It was off by a mean 122 K (23% of the absolute temperature; +89 K with its sign) in 11 lowest reported temperatures of growth, most of all on the nitrides, against 79 K for guessing their median. In 11 temperatures of decomposition, many only bounds and none on Cu or Ni, it was off by 264 K (51%; +264 K), or 135 K (26%; +84 K) with graphite, against 66 K. Those figures count as 650 °C the 2 that didn't grow below that, and the 7 that didn't decompose (1 with graphite)."], "members": [{"member": "Ru(C2H5)Cp(CO)2", "note": "In the model all sites are alike, and each fragment and top has the best place that was found, so on this face every site can act as the step's edge, and the terraces have no paths of their own. As the precursor lands, a ligand already lets go of much of its hold on the metal, so its binding includes that, and its first barriers aren't those of the whole molecule. Whether a search finds such a form is partly chance, and can make similar precursors' binding differ by over 2 eV. The precursor's carbon has no sink in the model's main runs, so any that stays shuts the face, and limits the growth by assumption. A lack of deposition by the precursor alone, or a window's upper end, is therefore no sign that it's stable. In the other limit, if its carbon can also become graphite with no barrier, which may be too easy, the precursor alone first goes on depositing at 300 °C in rev-vdW-DF2. Only bare C atoms and chains become graphite, so any other fragments can jam the face, and delay that by over 100 K.", "rev-vdW-DF2": 0.0, "r²SCAN+rVV10": 0.0, "optB88-vdW": 0.0, "RPBE": 0.0}, {"member": "Ru(C6H6)(chd)", "note": "In the model all sites are alike, and each fragment and top has the best place that was found, so on this face every site can act as the step's edge, and the terraces have no paths of their own. As the precursor lands, a ligand already lets go of much of its hold on the metal, so its binding includes that, and its first barriers aren't those of the whole molecule. Whether a search finds such a form is partly chance, and can make similar precursors' binding differ by over 2 eV. The precursor's carbon has no sink in the model's main runs, so any that stays shuts the face, and limits the growth by assumption. A lack of deposition by the precursor alone, or a window's upper end, is therefore no sign that it's stable. In the other limit, if its carbon can also become graphite with no barrier, which may be too easy, the precursor alone first goes on depositing at 300 °C in rev-vdW-DF2. Only bare C atoms and chains become graphite, so any other fragments can jam the face, and delay that by over 100 K. Growth counts as self-limited at 225 °C in RPBE, though it's unlimited at a lower temperature. Only thresholds tell the two apart, so it may still rise in step with the dose.", "rev-vdW-DF2": 0.0, "r²SCAN+rVV10": 0.0, "optB88-vdW": 0.0, "RPBE": 25.0}, {"member": "Ru(CH2CHCHCH2)(PhEt)", "note": "In the model all sites are alike, and each fragment and top has the best place that was found, so on this face every site can act as the step's edge, and the terraces have no paths of their own. As the precursor lands, a ligand already lets go of much of its hold on the metal, so its binding includes that, and its first barriers aren't those of the whole molecule. Whether a search finds such a form is partly chance, and can make similar precursors' binding differ by over 2 eV. The precursor's carbon has no sink in the model's main runs, so any that stays shuts the face, and limits the growth by assumption. A lack of deposition by the precursor alone, or a window's upper end, is therefore no sign that it's stable. In the other limit, if its carbon can also become graphite with no barrier, which may be too easy, the precursor alone first goes on depositing at 625 °C in rev-vdW-DF2. Only bare C atoms and chains become graphite, so any other fragments can jam the face, and delay that by over 100 K.", "rev-vdW-DF2": 0.0, "r²SCAN+rVV10": 0.0, "optB88-vdW": 0.0, "RPBE": 0.0}, {"member": "Ru(EtCp)(dmpd)", "note": "In the model all sites are alike, and each fragment and top has the best place that was found, so on this face every site can act as the step's edge, and the terraces have no paths of their own. As the precursor lands, a ligand already lets go of much of its hold on the metal, so its binding includes that, and its first barriers aren't those of the whole molecule. Whether a search finds such a form is partly chance, and can make similar precursors' binding differ by over 2 eV. The precursor's carbon has no sink in the model's main runs, so any that stays shuts the face, and limits the growth by assumption. A lack of deposition by the precursor alone, or a window's upper end, is therefore no sign that it's stable. In the other limit, if its carbon can also become graphite with no barrier, which may be too easy, the precursor alone first goes on depositing at 275 °C in rev-vdW-DF2. Only bare C atoms and chains become graphite, so any other fragments can jam the face, and delay that by over 100 K.", "rev-vdW-DF2": 0.0, "r²SCAN+rVV10": 0.0, "optB88-vdW": 0.0, "RPBE": 0.0}, {"member": "Ru(EtCp)2", "note": "In the model all sites are alike, and each fragment and top has the best place that was found, so on this face every site can act as the step's edge, and the terraces have no paths of their own. As the precursor lands, a ligand already lets go of much of its hold on the metal, so its binding includes that, and its first barriers aren't those of the whole molecule. Whether a search finds such a form is partly chance, and can make similar precursors' binding differ by over 2 eV. The precursor's carbon has no sink in the model's main runs, so any that stays shuts the face, and limits the growth by assumption. A lack of deposition by the precursor alone, or a window's upper end, is therefore no sign that it's stable. In the other limit, if its carbon can also become graphite with no barrier, which may be too easy, the precursor alone first goes on depositing at 300 °C in rev-vdW-DF2. Only bare C atoms and chains become graphite, so any other fragments can jam the face, and delay that by over 100 K.", "rev-vdW-DF2": 0.0, "r²SCAN+rVV10": 0.0, "optB88-vdW": 0.0, "RPBE": 0.0}, {"member": "Ru(Me-amd)2(CO)2", "note": "In the model all sites are alike, and each fragment and top has the best place that was found, so on this face every site can act as the step's edge, and the terraces have no paths of their own. As the precursor lands, a ligand already lets go of much of its hold on the metal, so its binding includes that, and its first barriers aren't those of the whole molecule. Whether a search finds such a form is partly chance, and can make similar precursors' binding differ by over 2 eV. The precursor's carbon has no sink in the model's main runs, so any that stays shuts the face, and limits the growth by assumption. A lack of deposition by the precursor alone, or a window's upper end, is therefore no sign that it's stable. In the other limit, if its carbon can also become graphite with no barrier, which may be too easy, the precursor alone first goes on depositing at 125 °C in rev-vdW-DF2. Only bare C atoms and chains become graphite, so any other fragments can jam the face, and delay that by over 100 K. Growth counts as self-limited at 75 to 125 and 325 °C in optB88-vdW; 275 to 375 °C in RPBE, though it's unlimited at a lower temperature. Only thresholds tell the two apart, so it may still rise in step with the dose. At 100 to 125 °C in optB88-vdW the cycles don't settle, but swing, and their mean is given. Such swings need the model's uniform layer, and may not be real.", "rev-vdW-DF2": 0.0, "r²SCAN+rVV10": 0.0, "optB88-vdW": 0.0, "RPBE": 75.0}, {"member": "Ru(PhEt)(chd)", "note": "In the model all sites are alike, and each fragment and top has the best place that was found, so on this face every site can act as the step's edge, and the terraces have no paths of their own. As the precursor lands, a ligand already lets go of much of its hold on the metal, so its binding includes that, and its first barriers aren't those of the whole molecule. Whether a search finds such a form is partly chance, and can make similar precursors' binding differ by over 2 eV. The precursor's carbon has no sink in the model's main runs, so any that stays shuts the face, and limits the growth by assumption. A lack of deposition by the precursor alone, or a window's upper end, is therefore no sign that it's stable. In the other limit, if its carbon can also become graphite with no barrier, which may be too easy, the precursor alone first goes on depositing at 275 °C in rev-vdW-DF2. Only bare C atoms and chains become graphite, so any other fragments can jam the face, and delay that by over 100 K. Growth counts as self-limited at 225 to 250, 300 and 575 to 650 °C in optB88-vdW; 625 to 650 °C in RPBE, though it's unlimited at a lower temperature. Only thresholds tell the two apart, so it may still rise in step with the dose. ", "rev-vdW-DF2": 0.0, "r²SCAN+rVV10": 0.0, "optB88-vdW": 0.0, "RPBE": 0.0}, {"member": "Ru(acac)2(CO)2", "note": "In the model all sites are alike, and each fragment and top has the best place that was found, so on this face every site can act as the step's edge, and the terraces have no paths of their own. The precursor's carbon has no sink in the model's main runs, so any that stays shuts the face, and limits the growth by assumption. A lack of deposition by the precursor alone, or a window's upper end, is therefore no sign that it's stable. In the other limit, if its carbon can also become graphite with no barrier, which may be too easy, the precursor alone first goes on depositing at 250 °C in rev-vdW-DF2. Only bare C atoms and chains become graphite, so any other fragments can jam the face, and delay that by over 100 K.", "rev-vdW-DF2": 0.0, "r²SCAN+rVV10": 0.0, "optB88-vdW": 0.0, "RPBE": 0.0}, {"member": "Ru(acac)3", "note": "In the model all sites are alike, and each fragment and top has the best place that was found, so on this face every site can act as the step's edge, and the terraces have no paths of their own. As the precursor lands, a ligand already lets go of much of its hold on the metal, so its binding includes that, and its first barriers aren't those of the whole molecule. Whether a search finds such a form is partly chance, and can make similar precursors' binding differ by over 2 eV. The precursor's carbon has no sink in the model's main runs, so any that stays shuts the face, and limits the growth by assumption. A lack of deposition by the precursor alone, or a window's upper end, is therefore no sign that it's stable. In the other limit, if its carbon can also become graphite with no barrier, which may be too easy, the precursor alone first goes on depositing at 250 °C in rev-vdW-DF2. Only bare C atoms and chains become graphite, so any other fragments can jam the face, and delay that by over 100 K.", "rev-vdW-DF2": 0.0, "r²SCAN+rVV10": 0.0, "optB88-vdW": 0.0, "RPBE": 0.0}, {"member": "Ru(chd)(CO)3", "note": "In the model all sites are alike, and each fragment and top has the best place that was found, so on this face every site can act as the step's edge, and the terraces have no paths of their own. As the precursor lands, a ligand already lets go of much of its hold on the metal, so its binding includes that, and its first barriers aren't those of the whole molecule. Whether a search finds such a form is partly chance, and can make similar precursors' binding differ by over 2 eV. The precursor's carbon has no sink in the model's main runs, so any that stays shuts the face, and limits the growth by assumption. A lack of deposition by the precursor alone, or a window's upper end, is therefore no sign that it's stable. In the other limit, if its carbon can also become graphite with no barrier, which may be too easy, the precursor alone first goes on depositing at 50 °C in rev-vdW-DF2. Only bare C atoms and chains become graphite, so any other fragments can jam the face, and delay that by over 100 K. Growth counts as self-limited at 500 to 650 °C in rev-vdW-DF2; 550 and 650 °C in r²SCAN+rVV10, though it's unlimited at a lower temperature. Only thresholds tell the two apart, so it may still rise in step with the dose.", "rev-vdW-DF2": 0.0, "r²SCAN+rVV10": 0.0, "optB88-vdW": 0.0, "RPBE": 0.0}, {"member": "Ru(cymene)(chd)", "note": "In the model all sites are alike, and each fragment and top has the best place that was found, so on this face every site can act as the step's edge, and the terraces have no paths of their own. As the precursor lands, a ligand already lets go of much of its hold on the metal, so its binding includes that, and its first barriers aren't those of the whole molecule. Whether a search finds such a form is partly chance, and can make similar precursors' binding differ by over 2 eV. The precursor's carbon has no sink in the model's main runs, so any that stays shuts the face, and limits the growth by assumption. A lack of deposition by the precursor alone, or a window's upper end, is therefore no sign that it's stable. In the other limit, if its carbon can also become graphite with no barrier, which may be too easy, the precursor alone first goes on depositing at 225 °C in rev-vdW-DF2. Only bare C atoms and chains become graphite, so any other fragments can jam the face, and delay that by over 100 K. Growth counts as self-limited at 300 °C in optB88-vdW; 500 to 550 °C in RPBE, though it's unlimited at a lower temperature. Only thresholds tell the two apart, so it may still rise in step with the dose.", "rev-vdW-DF2": 0.0, "r²SCAN+rVV10": 0.0, "optB88-vdW": 0.0, "RPBE": 0.0}, {"member": "Ru(dmbd)(CO)3", "note": "In the model all sites are alike, and each fragment and top has the best place that was found, so on this face every site can act as the step's edge, and the terraces have no paths of their own. As the precursor lands, a ligand already lets go of much of its hold on the metal, so its binding includes that, and its first barriers aren't those of the whole molecule. Whether a search finds such a form is partly chance, and can make similar precursors' binding differ by over 2 eV. The precursor's carbon has no sink in the model's main runs, so any that stays shuts the face, and limits the growth by assumption. A lack of deposition by the precursor alone, or a window's upper end, is therefore no sign that it's stable. In the other limit, if its carbon can also become graphite with no barrier, which may be too easy, the precursor alone first goes on depositing at 200 °C in rev-vdW-DF2. Only bare C atoms and chains become graphite, so any other fragments can jam the face, and delay that by over 100 K.", "rev-vdW-DF2": 0.0, "r²SCAN+rVV10": 0.0, "optB88-vdW": 0.0, "RPBE": 0.0}, {"member": "Ru(dmpd)2", "note": "In the model all sites are alike, and each fragment and top has the best place that was found, so on this face every site can act as the step's edge, and the terraces have no paths of their own. As the precursor lands, a ligand already lets go of much of its hold on the metal, so its binding includes that, and its first barriers aren't those of the whole molecule. Whether a search finds such a form is partly chance, and can make similar precursors' binding differ by over 2 eV. The precursor's carbon has no sink in the model's main runs, so any that stays shuts the face, and limits the growth by assumption. A lack of deposition by the precursor alone, or a window's upper end, is therefore no sign that it's stable. In the other limit, if its carbon can also become graphite with no barrier, which may be too easy, the precursor alone first goes on depositing at 175 °C in rev-vdW-DF2. Only bare C atoms and chains become graphite, so any other fragments can jam the face, and delay that by over 100 K.", "rev-vdW-DF2": 0.0, "r²SCAN+rVV10": 0.0, "optB88-vdW": 0.0, "RPBE": 0.0}, {"member": "Ru(tmm)(CO)3", "note": "In the model all sites are alike, and each fragment and top has the best place that was found, so on this face every site can act as the step's edge, and the terraces have no paths of their own. As the precursor lands, a ligand already lets go of much of its hold on the metal, so its binding includes that, and its first barriers aren't those of the whole molecule. Whether a search finds such a form is partly chance, and can make similar precursors' binding differ by over 2 eV. The precursor's carbon has no sink in the model's main runs, so any that stays shuts the face, and limits the growth by assumption. A lack of deposition by the precursor alone, or a window's upper end, is therefore no sign that it's stable. In the other limit, if its carbon can also become graphite with no barrier, which may be too easy, the precursor alone first goes on depositing at 125 °C in rev-vdW-DF2. Only bare C atoms and chains become graphite, so any other fragments can jam the face, and delay that by over 100 K.", "rev-vdW-DF2": 0.0, "r²SCAN+rVV10": 0.0, "optB88-vdW": 0.0, "RPBE": 0.0}, {"member": "RuCp2", "note": "In the model all sites are alike, and each fragment and top has the best place that was found, so on this face every site can act as the step's edge, and the terraces have no paths of their own. As the precursor lands, a ligand already lets go of much of its hold on the metal, so its binding includes that, and its first barriers aren't those of the whole molecule. Whether a search finds such a form is partly chance, and can make similar precursors' binding differ by over 2 eV. The precursor's carbon has no sink in the model's main runs, so any that stays shuts the face, and limits the growth by assumption. A lack of deposition by the precursor alone, or a window's upper end, is therefore no sign that it's stable. In the other limit, if its carbon can also become graphite with no barrier, which may be too easy, the precursor alone first goes on depositing at 300 °C in rev-vdW-DF2. Only bare C atoms and chains become graphite, so any other fragments can jam the face, and delay that by over 100 K.", "rev-vdW-DF2": 0.0, "r²SCAN+rVV10": 0.0, "optB88-vdW": 0.0, "RPBE": 0.0}, {"member": "RuO4", "note": "In the model all sites are alike, and each fragment and top has the best place that was found, so on this face every site can act as the step's edge, and the terraces have no paths of their own. RuO3 leaves as fast as its vapour pressure in the model allows at 425 to 650 °C in rev-vdW-DF2; 625 to 650 °C in r²SCAN+rVV10; 450 to 650 °C in optB88-vdW. That rate is an upper bound, and the pressure can be several powers of ten off, so any etching, onset or end of growth there is unsure. Up to 400 °C the film is etched as RuO3 in only some functionals (225 to 400 °C in RPBE), so that may be their error. At 225 °C that gas's vapour pressure is about 1e-12 Pa in rev-vdW-DF2, 1e-19 Pa in r²SCAN+rVV10, 1e-13 Pa in optB88-vdW and 1e2 Pa in RPBE. In rev-vdW-DF2 at 50 to 625 °C the cycles leave over 1.5 units of adsorbed oxide on each nm². It's crowded by its footprint, a rough rule on which the growth can depend strongly.", "rev-vdW-DF2": 0.0, "r²SCAN+rVV10": 0.0, "optB88-vdW": 0.0, "RPBE": 0.0}], "agreement": {"margin": 25.0, "all methods but RPBE": {"on_each_member's_sign": {"agree": 0, "disagree": 0, "too_close_to_tell": 16}, "on_each_pair's_order": {"agree": 0, "disagree": 0, "too_close_to_tell": 120}}, "all methods": {"on_each_member's_sign": {"agree": 0, "disagree": 0, "too_close_to_tell": 16}, "on_each_pair's_order": {"agree": 0, "disagree": 0, "too_close_to_tell": 120}}, "r²SCAN+rVV10 against rev-vdW-DF2": {"on_each_member's_sign": {"agree": 0, "disagree": 0, "too_close_to_tell": 16}, "on_each_pair's_order": {"agree": 0, "disagree": 0, "too_close_to_tell": 120}, "mean_difference": 0.0, "mean_absolute_difference_as_percent_of_the_mean_size": null, "mean_absolute_difference_in_changes_between_members_as_percent_of_their_mean_size": null}, "optB88-vdW against rev-vdW-DF2": {"on_each_member's_sign": {"agree": 0, "disagree": 0, "too_close_to_tell": 16}, "on_each_pair's_order": {"agree": 0, "disagree": 0, "too_close_to_tell": 120}, "mean_difference": 0.0, "mean_absolute_difference_as_percent_of_the_mean_size": null, "mean_absolute_difference_in_changes_between_members_as_percent_of_their_mean_size": null}, "RPBE against rev-vdW-DF2": {"on_each_member's_sign": {"agree": 0, "disagree": 0, "too_close_to_tell": 16}, "on_each_pair's_order": {"agree": 0, "disagree": 0, "too_close_to_tell": 120}, "mean_difference": 6.25, "mean_absolute_difference_as_percent_of_the_mean_size": null, "mean_absolute_difference_in_changes_between_members_as_percent_of_their_mean_size": null}}}]}